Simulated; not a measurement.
{"series": "Thermal ALD on Ir(211) with O2", "what_changes": "the metal's precursor", "about": "These values are gathered from the members' own records, and the series may have further members that aren't given here. A pair of members is compared in the methods that have both. The methods disagree on it if two put it in opposite orders, each by more than any stated margin, and it's otherwise too close to tell if one is within that margin. Signs are counted likewise. A percentage is null where the mean size is within the margin. Agreement between methods doesn't show that they're right.", "quantities": [{"quantity": "the lowest temperature at which the film grows, limited or not, in K", "methods_and_checks": ["Our own mean-field simulations of thermal ALD on one face of the film, every 25 °C from 50 to 650 °C, with rate constants from plane-wave DFT: rev-vdW-DF2's structures and vibrations, and each functional's single points. Doses are 10 Pa of the precursor for 2 s and 100 Pa of each co-reactant for 10 s. optB88-vdW is close kin to rev-vdW-DF2, and RPBE has no dispersion, which can give a molecule a false barrier to landing. The model has only the film's own surface and buries free carbon only where a quantity says so, so it can miss the decomposition that ends a real window. It assumes that by-products never return, so that an uphill cycle can run, that a dose of Si or B limits itself, and that just one layer of a compound film can react in a cycle, and mixes freely. It also assumes that H and a co-reactant's own species don't crowd the precursor's, though in DFT's layers they do. Many windows rest on that, so a note gives rev-vdW-DF2's value with shared crowding where it differs. Each cycle has its own list of steps, whose choice can change a carbon-bearing precursor's growth hundreds of times, and decide whether there is any. A full layer can jam, since a step's products need their whole size in it, which can give a false lack of growth. Growth can be very sensitive to those sizes: making one residue 7% smaller cut one cycle's a hundredfold, and giving fragments that differ only in H their own sizes, in place of one, moved some onsets by over 200 K, in several functionals alike. Growth counts as the film's where it's near its composition, the precursor doesn't go on depositing with its residues, and no one foreign solid stays favoured, with over one atom a nm² of its foreign elements on the face, through all the doses (in unlimited growth, the precursor's) of the last cycle, or of most of the last ones where they swing. One usually is after some dose, so a real film may be impure. Growth doesn't count as self-limited where a longer dose of the precursor, or of a co-reactant with Al or Zn, was found to raise the deposit steeply, to several layers. All four functionals put every checked deposition from a halide, a carbonyl or RuO4 too far uphill, by about half of its enthalpy's mean size, so a lack of growth, or etching, may be false even where they agree. This model missed our pass mark against published processes (70% of each outcome right, and temperatures within 50 K, better than guessing their median and 75% in order). So did an earlier version, whose cases guided its changes. It ran at its own doses, on flat faces, and is fitted to no case, but wasn't built blind to any. Growth counted, self-limited or not, at any temperature that the paper tried, unless one foreign solid stayed favoured. The figures are rev-vdW-DF2's. Its new cases are too few for a pass. Of 6 processes that grew the metal, it grew it in 3, but all of those are just old cases with one more dose. In 6 that grew an oxide or a nitride, it grew no metal, but nothing else either. For 7 precursors, its temperatures of decomposition were a mean 219 K from the published ones (42% of the absolute temperature; +162 K with its sign), or 120 K (23%; +40 K) if their carbon can become graphite, against 85 K for guessing their median. Many of the published ones are only upper bounds, and one is disputed. On the old cases, which are no test of the changes, it grew the metal in 19 of the 24 that did (RPBE in 4, and rev-vdW-DF2 in 2 if every adsorbate crowds every other), and wrongly in 3 of the 11 that didn't. It was off by 78 K (16%; +58 K) in 18 lowest reported temperatures of growth, against 47 K for guessing, and by 267 K (50%; +255 K) in 8 of decomposition, or 126 K (24%; +37 K) with graphite, against 86 K. Temperatures outside 50 to 650 °C count as those ends, and without graphite 9 of the 15 precursors didn't decompose below 650 °C. Most of the processes that grew the metal burn the ligands of Ru, Rh or Ir, and none confirms the model's growth from a chloride, or of a silicide or an aluminide. The model also missed our pass mark on published processes for Co, Cu, Ni, Pt, W and four nitrides, with no silicide or aluminide among them. They were listed beforehand, but the model was then changed after runs on closely related cycles, and a few weren't calculated. In rev-vdW-DF2 it grew the metal in 13 of 15 that did (7 if every adsorbate crowds every other, and 4 in RPBE), though two of those were only a Cu precursor's own decomposition. The count stayed at 13 until more of nitrogen's steps were added, which made it 14, but that came after these results had been seen, so the gain is no test. It grew the metal in just 2 of 12 more that had been set aside as poorer tests. It grew a conducting nitride in 2 of 10 that did, and only from 450 °C. Of 28 that gave an oxide, another nitride or nothing, it wrongly grew the conductor in 11 (4 with that crowding), and nothing in 14. With O₂ or O₃ as the only co-reactant, all 12 processes of Co, Cu, Ni and W really gave oxides, but it gave the metal in 7. It was off by a mean 122 K (23% of the absolute temperature; +89 K with its sign) in 11 lowest reported temperatures of growth, most of all on the nitrides, against 79 K for guessing their median. In 11 temperatures of decomposition, many only bounds and none on Cu or Ni, it was off by 264 K (51%; +264 K), or 135 K (26%; +84 K) with graphite, against 66 K. Those figures count as 650 °C the 2 that didn't grow below that, and the 7 that didn't decompose (1 with graphite)."], "members": [{"member": "Ir(C2H4)2(acac)", "note": "None up to 923 K in RPBE. With shared crowding, 623 K. The cycles already deposit from 448 K in r²SCAN+rVV10 (solid C), and only the favouring of that solid keeps this from counting. How much of it would form wasn't calculated. At 300 °C rev-vdW-DF2 favours solid C after Ir(C2H4)2(acac), by 1.05 eV an atom; and IrO2 after O2, by 0.42 eV an atom. The model keeps such atoms on top, for another dose to remove, so a real film may be less pure, or that solid. In the model all sites are alike, and each fragment and top has the best place that was found, so on this face every site can act as the step's edge, and the terraces have no paths of their own. The precursor's carbon has no sink in the model's main runs, so any that stays shuts the face, and limits the growth by assumption. A lack of deposition by the precursor alone, or a window's upper end, is therefore no sign that it's stable. In the other limit, if its carbon can also become graphite with no barrier, which may be too easy, the precursor alone first goes on depositing at 200 °C in rev-vdW-DF2. Only bare C atoms and chains become graphite, so any other fragments can jam the face, and delay that by over 100 K. IrO2 or IrO3 leaves as fast as its vapour pressure in the model allows at 325 to 650 °C in rev-vdW-DF2; 500 to 650 °C in r²SCAN+rVV10; 325 to 650 °C in optB88-vdW. That rate is an upper bound, and the pressure can be several powers of ten off, so any etching, onset or end of growth there is unsure. Up to 400 °C the film is etched as IrO3 in only some functionals (400 °C in rev-vdW-DF2; 100 to 400 °C in RPBE), so that may be their error. At 100 °C that gas's vapour pressure is about 1e-16 Pa in rev-vdW-DF2, 1e-25 Pa in r²SCAN+rVV10, 1e-17 Pa in optB88-vdW and 1e3 Pa in RPBE. In rev-vdW-DF2 at 125 to 475 °C the cycles leave over 1.5 units of adsorbed oxide on each nm². It's crowded by its footprint, a rough rule on which the growth can depend strongly.", "rev-vdW-DF2": 473.0, "r²SCAN+rVV10": 498.0, "optB88-vdW": 498.0}, {"member": "Ir(C2H4)2Cp", "note": "None up to 923 K in RPBE. With shared crowding, none. At 325 °C rev-vdW-DF2 favours solid C after Ir(C2H4)2Cp, by 0.95 eV an atom; and IrO2 after O2, by 0.40 eV an atom. The model keeps such atoms on top, for another dose to remove, so a real film may be less pure, or that solid. In the model all sites are alike, and each fragment and top has the best place that was found, so on this face every site can act as the step's edge, and the terraces have no paths of their own. As the precursor lands, a ligand already lets go of much of its hold on the metal, so its binding includes that, and its first barriers aren't those of the whole molecule. Whether a search finds such a form is partly chance, and can make similar precursors' binding differ by over 2 eV. The precursor's carbon has no sink in the model's main runs, so any that stays shuts the face, and limits the growth by assumption. A lack of deposition by the precursor alone, or a window's upper end, is therefore no sign that it's stable. In the other limit, if its carbon can also become graphite with no barrier, which may be too easy, the precursor alone first goes on depositing at 400 °C in rev-vdW-DF2. Only bare C atoms and chains become graphite, so any other fragments can jam the face, and delay that by over 100 K. IrO2 or IrO3 leaves as fast as its vapour pressure in the model allows at 325 to 650 °C in rev-vdW-DF2; 500 to 650 °C in r²SCAN+rVV10; 325 to 650 °C in optB88-vdW. That rate is an upper bound, and the pressure can be several powers of ten off, so any etching, onset or end of growth there is unsure. Up to 400 °C the film is etched as IrO3 in only some functionals (400 °C in rev-vdW-DF2; 100 to 400 °C in RPBE), so that may be their error. At 100 °C that gas's vapour pressure is about 1e-16 Pa in rev-vdW-DF2, 1e-25 Pa in r²SCAN+rVV10, 1e-17 Pa in optB88-vdW and 1e3 Pa in RPBE. In rev-vdW-DF2 at 125 to 475 °C the cycles leave over 1.5 units of adsorbed oxide on each nm². It's crowded by its footprint, a rough rule on which the growth can depend strongly.", "rev-vdW-DF2": 548.0, "r²SCAN+rVV10": 648.0, "optB88-vdW": 523.0}, {"member": "Ir(CH2CHCH2)(CO)3", "note": "None up to 923 K in rev-vdW-DF2, r²SCAN+rVV10, optB88-vdW and RPBE. With shared crowding, 348 K. The cycles already deposit from 323 K in rev-vdW-DF2 (solid C), 323 K in r²SCAN+rVV10 (solid C), 323 K in optB88-vdW (solid C) and 348 K in RPBE (solid C), and only the favouring of that solid keeps this from counting. How much of it would form wasn't calculated. In the model all sites are alike, and each fragment and top has the best place that was found, so on this face every site can act as the step's edge, and the terraces have no paths of their own. As the precursor lands, a ligand already lets go of much of its hold on the metal, so its binding includes that, and its first barriers aren't those of the whole molecule. Whether a search finds such a form is partly chance, and can make similar precursors' binding differ by over 2 eV. The precursor's carbon has no sink in the model's main runs, so any that stays shuts the face, and limits the growth by assumption. A lack of deposition by the precursor alone, or a window's upper end, is therefore no sign that it's stable. In the other limit, if its carbon can also become graphite with no barrier, which may be too easy, the precursor alone first goes on depositing at 50 °C in rev-vdW-DF2. Only bare C atoms and chains become graphite, so any other fragments can jam the face, and delay that by over 100 K. IrO2 or IrO3 leaves as fast as its vapour pressure in the model allows at 325 to 650 °C in rev-vdW-DF2; 500 to 650 °C in r²SCAN+rVV10; 325 to 650 °C in optB88-vdW. That rate is an upper bound, and the pressure can be several powers of ten off, so any etching, onset or end of growth there is unsure. Growth counts as self-limited at 175 to 250 °C in rev-vdW-DF2; 125 and 200 to 250 °C in r²SCAN+rVV10; 175 to 250 °C in optB88-vdW, though it's unlimited at a lower temperature. Only thresholds tell the two apart, so it may still rise in step with the dose. At 225 °C in rev-vdW-DF2; 250 °C in r²SCAN+rVV10 the cycles don't settle, but swing, and their mean is given. Such swings need the model's uniform layer, and may not be real. Up to 400 °C the film is etched as IrO3 in only some functionals (125 to 400 °C in RPBE), so that may be their error. At 125 °C that gas's vapour pressure is about 1e-15 Pa in rev-vdW-DF2, 1e-22 Pa in r²SCAN+rVV10, 1e-16 Pa in optB88-vdW and 1e4 Pa in RPBE. In rev-vdW-DF2 at 125 to 475 °C the cycles leave over 1.5 units of adsorbed oxide on each nm². It's crowded by its footprint, a rough rule on which the growth can depend strongly."}, {"member": "Ir(CH2CHCH2)3", "note": "None up to 923 K in RPBE. With shared crowding, none. The cycles already deposit from 348 K in rev-vdW-DF2 (solid C), 323 K in r²SCAN+rVV10 (solid C) and 348 K in optB88-vdW (solid C), and only the favouring of that solid keeps this from counting. How much of it would form wasn't calculated. At 300 °C rev-vdW-DF2 favours solid C after Ir(CH2CHCH2)3, by 1.21 eV an atom; and IrO2 after O2, by 0.42 eV an atom. The model keeps such atoms on top, for another dose to remove, so a real film may be less pure, or that solid. In the model all sites are alike, and each fragment and top has the best place that was found, so on this face every site can act as the step's edge, and the terraces have no paths of their own. As the precursor lands, a ligand already lets go of much of its hold on the metal, so its binding includes that, and its first barriers aren't those of the whole molecule. Whether a search finds such a form is partly chance, and can make similar precursors' binding differ by over 2 eV. The precursor's carbon has no sink in the model's main runs, so any that stays shuts the face, and limits the growth by assumption. A lack of deposition by the precursor alone, or a window's upper end, is therefore no sign that it's stable. In the other limit, if its carbon can also become graphite with no barrier, which may be too easy, the precursor alone first goes on depositing at 50 °C in rev-vdW-DF2. Only bare C atoms and chains become graphite, so any other fragments can jam the face, and delay that by over 100 K. IrO2 or IrO3 leaves as fast as its vapour pressure in the model allows at 325 to 650 °C in rev-vdW-DF2; 500 to 650 °C in r²SCAN+rVV10; 325 to 650 °C in optB88-vdW. That rate is an upper bound, and the pressure can be several powers of ten off, so any etching, onset or end of growth there is unsure. Growth counts as self-limited at 225 to 300 °C in rev-vdW-DF2; 250 and 325 °C in r²SCAN+rVV10; 250 and 300 °C in optB88-vdW, though it's unlimited at a lower temperature. Only thresholds tell the two apart, so it may still rise in step with the dose. At 250 °C in rev-vdW-DF2; 250 °C in r²SCAN+rVV10; 250 °C in optB88-vdW the cycles don't settle, but swing, and their mean is given. Such swings need the model's uniform layer, and may not be real. Up to 400 °C the film is etched as IrO3 in only some functionals (100 to 400 °C in RPBE), so that may be their error. At 100 °C that gas's vapour pressure is about 1e-16 Pa in rev-vdW-DF2, 1e-25 Pa in r²SCAN+rVV10, 1e-17 Pa in optB88-vdW and 1e3 Pa in RPBE. In rev-vdW-DF2 at 125 to 475 °C the cycles leave over 1.5 units of adsorbed oxide on each nm². It's crowded by its footprint, a rough rule on which the growth can depend strongly.", "rev-vdW-DF2": 548.0, "optB88-vdW": 573.0}, {"member": "Ir(CH2CHCHCH2)Cp", "note": "None up to 923 K in RPBE. With shared crowding, none. At 325 °C rev-vdW-DF2 favours solid C after Ir(CH2CHCHCH2)Cp, by 0.89 eV an atom; and IrO2 after O2, by 0.40 eV an atom. The model keeps such atoms on top, for another dose to remove, so a real film may be less pure, or that solid. In the model all sites are alike, and each fragment and top has the best place that was found, so on this face every site can act as the step's edge, and the terraces have no paths of their own. As the precursor lands, a ligand already lets go of much of its hold on the metal, so its binding includes that, and its first barriers aren't those of the whole molecule. Whether a search finds such a form is partly chance, and can make similar precursors' binding differ by over 2 eV. The precursor's carbon has no sink in the model's main runs, so any that stays shuts the face, and limits the growth by assumption. A lack of deposition by the precursor alone, or a window's upper end, is therefore no sign that it's stable. In the other limit, if its carbon can also become graphite with no barrier, which may be too easy, the precursor alone first goes on depositing at 375 °C in rev-vdW-DF2. Only bare C atoms and chains become graphite, so any other fragments can jam the face, and delay that by over 100 K. IrO2 or IrO3 leaves as fast as its vapour pressure in the model allows at 325 to 650 °C in rev-vdW-DF2; 500 to 650 °C in r²SCAN+rVV10; 325 to 650 °C in optB88-vdW. That rate is an upper bound, and the pressure can be several powers of ten off, so any etching, onset or end of growth there is unsure. Up to 400 °C the film is etched as IrO3 in only some functionals (400 °C in rev-vdW-DF2; 100 to 400 °C in RPBE), so that may be their error. At 100 °C that gas's vapour pressure is about 1e-16 Pa in rev-vdW-DF2, 1e-25 Pa in r²SCAN+rVV10, 1e-17 Pa in optB88-vdW and 1e3 Pa in RPBE. In rev-vdW-DF2 at 100 to 475 °C the cycles leave over 1.5 units of adsorbed oxide on each nm². It's crowded by its footprint, a rough rule on which the growth can depend strongly.", "rev-vdW-DF2": 548.0, "optB88-vdW": 473.0}, {"member": "Ir(EtCp)(chd)", "note": "None up to 923 K in optB88-vdW. With shared crowding, none. The cycles already deposit from 648 K in r²SCAN+rVV10 (solid IrO2) and 323 K in optB88-vdW (solid C), and only the favouring of that solid keeps this from counting. How much of it would form wasn't calculated. At 425 °C rev-vdW-DF2 favours solid C after Ir(EtCp)(chd), by 0.74 eV an atom; and IrO2 after O2, by 0.32 eV an atom. The model keeps such atoms on top, for another dose to remove, so a real film may be less pure, or that solid. In the model all sites are alike, and each fragment and top has the best place that was found, so on this face every site can act as the step's edge, and the terraces have no paths of their own. As the precursor lands, a ligand already lets go of much of its hold on the metal, so its binding includes that, and its first barriers aren't those of the whole molecule. Whether a search finds such a form is partly chance, and can make similar precursors' binding differ by over 2 eV. The precursor's carbon has no sink in the model's main runs, so any that stays shuts the face, and limits the growth by assumption. A lack of deposition by the precursor alone, or a window's upper end, is therefore no sign that it's stable. In the other limit, if its carbon can also become graphite with no barrier, which may be too easy, the precursor alone first goes on depositing at 50 °C in rev-vdW-DF2. Only bare C atoms and chains become graphite, so any other fragments can jam the face, and delay that by over 100 K. IrO2 or IrO3 leaves as fast as its vapour pressure in the model allows at 325 to 650 °C in rev-vdW-DF2; 500 to 650 °C in r²SCAN+rVV10; 325 to 650 °C in optB88-vdW. That rate is an upper bound, and the pressure can be several powers of ten off, so any etching, onset or end of growth there is unsure. Growth counts as self-limited at 175 to 300 °C in optB88-vdW, though it's unlimited at a lower temperature. Only thresholds tell the two apart, so it may still rise in step with the dose. Up to 400 °C the film is etched as IrO3 in only some functionals (375 to 400 °C in rev-vdW-DF2; 400 °C in optB88-vdW; 225 to 400 °C in RPBE), so that may be their error. At 225 °C that gas's vapour pressure is about 1e-9 Pa in rev-vdW-DF2, 1e-16 Pa in r²SCAN+rVV10, 1e-10 Pa in optB88-vdW and 1e5 Pa in RPBE. In rev-vdW-DF2 at 125 to 475 °C the cycles leave over 1.5 units of adsorbed oxide on each nm². It's crowded by its footprint, a rough rule on which the growth can depend strongly.", "RPBE": 373.0}, {"member": "Ir(EtCp)(cod)", "note": "None up to 923 K in RPBE. With shared crowding, none. At 350 °C rev-vdW-DF2 favours solid C after Ir(EtCp)(cod), by 0.77 eV an atom; and IrO2 after O2, by 0.38 eV an atom. The model keeps such atoms on top, for another dose to remove, so a real film may be less pure, or that solid. In the model all sites are alike, and each fragment and top has the best place that was found, so on this face every site can act as the step's edge, and the terraces have no paths of their own. As the precursor lands, a ligand already lets go of much of its hold on the metal, so its binding includes that, and its first barriers aren't those of the whole molecule. Whether a search finds such a form is partly chance, and can make similar precursors' binding differ by over 2 eV. The precursor's carbon has no sink in the model's main runs, so any that stays shuts the face, and limits the growth by assumption. A lack of deposition by the precursor alone, or a window's upper end, is therefore no sign that it's stable. In the other limit, if its carbon can also become graphite with no barrier, which may be too easy, the precursor alone first goes on depositing at 375 °C in rev-vdW-DF2. Only bare C atoms and chains become graphite, so any other fragments can jam the face, and delay that by over 100 K. IrO2 or IrO3 leaves as fast as its vapour pressure in the model allows at 325 to 650 °C in rev-vdW-DF2; 500 to 650 °C in r²SCAN+rVV10; 325 to 650 °C in optB88-vdW. That rate is an upper bound, and the pressure can be several powers of ten off, so any etching, onset or end of growth there is unsure. At 350 to 375 °C in r²SCAN+rVV10 the cycles don't settle, but swing, and their mean is given. Such swings need the model's uniform layer, and may not be real. Up to 400 °C the film is etched as IrO3 in only some functionals (375 to 400 °C in rev-vdW-DF2; 375 to 400 °C in optB88-vdW; 100 to 400 °C in RPBE), so that may be their error. At 100 °C that gas's vapour pressure is about 1e-16 Pa in rev-vdW-DF2, 1e-25 Pa in r²SCAN+rVV10, 1e-17 Pa in optB88-vdW and 1e3 Pa in RPBE. In rev-vdW-DF2 at 125 to 475 °C the cycles leave over 1.5 units of adsorbed oxide on each nm². It's crowded by its footprint, a rough rule on which the growth can depend strongly.", "rev-vdW-DF2": 623.0, "r²SCAN+rVV10": 623.0, "optB88-vdW": 623.0}, {"member": "Ir(MeCp)(chd)", "note": "None up to 923 K in optB88-vdW and RPBE. With shared crowding, none. The cycles already deposit from 348 K in rev-vdW-DF2 (solid C), 348 K in r²SCAN+rVV10 (solid C) and 323 K in optB88-vdW (solid C), and only the favouring of that solid keeps this from counting. How much of it would form wasn't calculated. At 350 °C rev-vdW-DF2 favours solid C after Ir(MeCp)(chd), by 0.75 eV an atom; and IrO2 after O2, by 0.38 eV an atom. The model keeps such atoms on top, for another dose to remove, so a real film may be less pure, or that solid. At 50 °C in optB88-vdW the deposit rises in step with the precursor's dose, though the precursor alone deposits almost nothing. That run has only the shared steps, and may crowd the precursor's own O, N or Si differently, so either result may be false. In the model all sites are alike, and each fragment and top has the best place that was found, so on this face every site can act as the step's edge, and the terraces have no paths of their own. As the precursor lands, a ligand already lets go of much of its hold on the metal, so its binding includes that, and its first barriers aren't those of the whole molecule. Whether a search finds such a form is partly chance, and can make similar precursors' binding differ by over 2 eV. The precursor's carbon has no sink in the model's main runs, so any that stays shuts the face, and limits the growth by assumption. A lack of deposition by the precursor alone, or a window's upper end, is therefore no sign that it's stable. In the other limit, if its carbon can also become graphite with no barrier, which may be too easy, the precursor alone first goes on depositing at 75 °C in rev-vdW-DF2. Only bare C atoms and chains become graphite, so any other fragments can jam the face, and delay that by over 100 K. IrO2 or IrO3 leaves as fast as its vapour pressure in the model allows at 325 to 650 °C in rev-vdW-DF2; 500 to 650 °C in r²SCAN+rVV10; 325 to 650 °C in optB88-vdW. That rate is an upper bound, and the pressure can be several powers of ten off, so any etching, onset or end of growth there is unsure. Growth counts as self-limited at 125 to 150 and 325 °C in rev-vdW-DF2; 525 to 600 °C in r²SCAN+rVV10; 150 to 175 °C in optB88-vdW, though it's unlimited at a lower temperature. Only thresholds tell the two apart, so it may still rise in step with the dose. At 275 °C in optB88-vdW the cycles don't settle, but swing, and their mean is given. Such swings need the model's uniform layer, and may not be real. Up to 400 °C the film is etched as IrO3 in only some functionals (100 to 400 °C in RPBE), so that may be their error. At 100 °C that gas's vapour pressure is about 1e-16 Pa in rev-vdW-DF2, 1e-25 Pa in r²SCAN+rVV10, 1e-17 Pa in optB88-vdW and 1e3 Pa in RPBE. In rev-vdW-DF2 at 125 to 475 °C the cycles leave over 1.5 units of adsorbed oxide on each nm². It's crowded by its footprint, a rough rule on which the growth can depend strongly."}, {"member": "Ir(MeCp)(cod)", "note": "None up to 923 K in RPBE. With shared crowding, none. At 275 °C rev-vdW-DF2 favours solid C after Ir(MeCp)(cod), by 0.87 eV an atom; and IrO2 after O2, by 0.44 eV an atom. The model keeps such atoms on top, for another dose to remove, so a real film may be less pure, or that solid. In the model all sites are alike, and each fragment and top has the best place that was found, so on this face every site can act as the step's edge, and the terraces have no paths of their own. As the precursor lands, a ligand already lets go of much of its hold on the metal, so its binding includes that, and its first barriers aren't those of the whole molecule. Whether a search finds such a form is partly chance, and can make similar precursors' binding differ by over 2 eV. The precursor's carbon has no sink in the model's main runs, so any that stays shuts the face, and limits the growth by assumption. A lack of deposition by the precursor alone, or a window's upper end, is therefore no sign that it's stable. In the other limit, if its carbon can also become graphite with no barrier, which may be too easy, the precursor alone first goes on depositing at 375 °C in rev-vdW-DF2. Only bare C atoms and chains become graphite, so any other fragments can jam the face, and delay that by over 100 K. IrO2 or IrO3 leaves as fast as its vapour pressure in the model allows at 325 to 650 °C in rev-vdW-DF2; 500 to 650 °C in r²SCAN+rVV10; 325 to 650 °C in optB88-vdW. That rate is an upper bound, and the pressure can be several powers of ten off, so any etching, onset or end of growth there is unsure. At 175 and 300 °C in r²SCAN+rVV10 the cycles don't settle, but swing, and their mean is given. Such swings need the model's uniform layer, and may not be real. Up to 400 °C the film is etched as IrO3 in only some functionals (375 to 400 °C in rev-vdW-DF2; 400 °C in optB88-vdW; 100 to 400 °C in RPBE), so that may be their error. At 100 °C that gas's vapour pressure is about 1e-16 Pa in rev-vdW-DF2, 1e-25 Pa in r²SCAN+rVV10, 1e-17 Pa in optB88-vdW and 1e3 Pa in RPBE. In rev-vdW-DF2 at 125 to 225 and 300 to 475 °C the cycles leave over 1.5 units of adsorbed oxide on each nm². It's crowded by its footprint, a rough rule on which the growth can depend strongly.", "rev-vdW-DF2": 448.0, "r²SCAN+rVV10": 448.0, "optB88-vdW": 473.0}, {"member": "Ir(acac)(CO)2", "note": "None up to 923 K in RPBE. With shared crowding, 623 K. The cycles already deposit from 473 K in r²SCAN+rVV10 (solid C) and 498 K in optB88-vdW (solid IrO2), and only the favouring of that solid keeps this from counting. How much of it would form wasn't calculated. At 300 °C rev-vdW-DF2 favours solid C after Ir(acac)(CO)2, by 1.11 eV an atom; and IrO2 after O2, by 0.42 eV an atom. The model keeps such atoms on top, for another dose to remove, so a real film may be less pure, or that solid. In the model all sites are alike, and each fragment and top has the best place that was found, so on this face every site can act as the step's edge, and the terraces have no paths of their own. As the precursor lands, a ligand already lets go of much of its hold on the metal, so its binding includes that, and its first barriers aren't those of the whole molecule. Whether a search finds such a form is partly chance, and can make similar precursors' binding differ by over 2 eV. The precursor's carbon has no sink in the model's main runs, so any that stays shuts the face, and limits the growth by assumption. A lack of deposition by the precursor alone, or a window's upper end, is therefore no sign that it's stable. In the other limit, if its carbon can also become graphite with no barrier, which may be too easy, the precursor alone first goes on depositing at 200 °C in rev-vdW-DF2. Only bare C atoms and chains become graphite, so any other fragments can jam the face, and delay that by over 100 K. IrO2 or IrO3 leaves as fast as its vapour pressure in the model allows at 325 to 650 °C in rev-vdW-DF2; 500 to 650 °C in r²SCAN+rVV10; 325 to 650 °C in optB88-vdW. That rate is an upper bound, and the pressure can be several powers of ten off, so any etching, onset or end of growth there is unsure. Up to 400 °C the film is etched as IrO3 in only some functionals (400 °C in rev-vdW-DF2; 100 to 400 °C in RPBE), so that may be their error. At 100 °C that gas's vapour pressure is about 1e-16 Pa in rev-vdW-DF2, 1e-25 Pa in r²SCAN+rVV10, 1e-17 Pa in optB88-vdW and 1e3 Pa in RPBE. In rev-vdW-DF2 at 125 to 475 °C the cycles leave over 1.5 units of adsorbed oxide on each nm². It's crowded by its footprint, a rough rule on which the growth can depend strongly.", "rev-vdW-DF2": 473.0, "r²SCAN+rVV10": 498.0, "optB88-vdW": 523.0}, {"member": "Ir(acac)3", "note": "None up to 923 K in RPBE. With shared crowding, none. The cycles already deposit from 448 K in rev-vdW-DF2 (solid IrO2) and 448 K in r²SCAN+rVV10 (solid C), and only the favouring of that solid keeps this from counting. How much of it would form wasn't calculated. At 275 °C rev-vdW-DF2 favours solid C after Ir(acac)3, by 0.66 eV an atom; and IrO2 after O2, by 0.44 eV an atom. The model keeps such atoms on top, for another dose to remove, so a real film may be less pure, or that solid. In the model all sites are alike, and each fragment and top has the best place that was found, so on this face every site can act as the step's edge, and the terraces have no paths of their own. The precursor's carbon has no sink in the model's main runs, so any that stays shuts the face, and limits the growth by assumption. A lack of deposition by the precursor alone, or a window's upper end, is therefore no sign that it's stable. In the other limit, if its carbon can also become graphite with no barrier, which may be too easy, the precursor alone first goes on depositing at 250 °C in rev-vdW-DF2. Only bare C atoms and chains become graphite, so any other fragments can jam the face, and delay that by over 100 K. IrO2 or IrO3 leaves as fast as its vapour pressure in the model allows at 325 to 650 °C in rev-vdW-DF2; 500 to 650 °C in r²SCAN+rVV10; 325 to 650 °C in optB88-vdW. That rate is an upper bound, and the pressure can be several powers of ten off, so any etching, onset or end of growth there is unsure. Up to 400 °C the film is etched as IrO3 in only some functionals (375 to 400 °C in rev-vdW-DF2; 400 °C in optB88-vdW; 100 to 400 °C in RPBE), so that may be their error. At 100 °C that gas's vapour pressure is about 1e-16 Pa in rev-vdW-DF2, 1e-25 Pa in r²SCAN+rVV10, 1e-17 Pa in optB88-vdW and 1e3 Pa in RPBE. In rev-vdW-DF2 at 125 to 475 °C the cycles leave over 1.5 units of adsorbed oxide on each nm². It's crowded by its footprint, a rough rule on which the growth can depend strongly.", "rev-vdW-DF2": 473.0, "r²SCAN+rVV10": 473.0, "optB88-vdW": 498.0}, {"member": "Ir(cod)Cp", "note": "None up to 923 K in RPBE. With shared crowding, none. At 300 °C rev-vdW-DF2 favours solid C after Ir(cod)Cp, by 1.29 eV an atom; and IrO2 after O2, by 0.42 eV an atom. The model keeps such atoms on top, for another dose to remove, so a real film may be less pure, or that solid. In the model all sites are alike, and each fragment and top has the best place that was found, so on this face every site can act as the step's edge, and the terraces have no paths of their own. As the precursor lands, a ligand already lets go of much of its hold on the metal, so its binding includes that, and its first barriers aren't those of the whole molecule. Whether a search finds such a form is partly chance, and can make similar precursors' binding differ by over 2 eV. The precursor's carbon has no sink in the model's main runs, so any that stays shuts the face, and limits the growth by assumption. A lack of deposition by the precursor alone, or a window's upper end, is therefore no sign that it's stable. In the other limit, if its carbon can also become graphite with no barrier, which may be too easy, the precursor alone first goes on depositing at 400 °C in rev-vdW-DF2. Only bare C atoms and chains become graphite, so any other fragments can jam the face, and delay that by over 100 K. IrO2 or IrO3 leaves as fast as its vapour pressure in the model allows at 325 to 650 °C in rev-vdW-DF2; 500 to 650 °C in r²SCAN+rVV10; 325 to 650 °C in optB88-vdW. That rate is an upper bound, and the pressure can be several powers of ten off, so any etching, onset or end of growth there is unsure. At 250 to 275 °C in rev-vdW-DF2; 150 °C in r²SCAN+rVV10 the cycles don't settle, but swing, and their mean is given. Such swings need the model's uniform layer, and may not be real. Up to 400 °C the film is etched as IrO3 in only some functionals (400 °C in rev-vdW-DF2; 100 to 400 °C in RPBE), so that may be their error. At 100 °C that gas's vapour pressure is about 1e-16 Pa in rev-vdW-DF2, 1e-25 Pa in r²SCAN+rVV10, 1e-17 Pa in optB88-vdW and 1e3 Pa in RPBE. In rev-vdW-DF2 at 125 to 275 and 325 to 475 °C the cycles leave over 1.5 units of adsorbed oxide on each nm². It's crowded by its footprint, a rough rule on which the growth can depend strongly.", "rev-vdW-DF2": 523.0, "optB88-vdW": 498.0}, {"member": "Ir(hfac)(CO)2", "note": "None up to 923 K in RPBE. With shared crowding, none. At 375 °C rev-vdW-DF2 favours solid C after Ir(hfac)(CO)2, by 0.20 eV an atom; and IrO2 after O2, by 0.36 eV an atom. The model keeps such atoms on top, for another dose to remove, so a real film may be less pure, or that solid. In the model all sites are alike, and each fragment and top has the best place that was found, so on this face every site can act as the step's edge, and the terraces have no paths of their own. As the precursor lands, a ligand already lets go of much of its hold on the metal, so its binding includes that, and its first barriers aren't those of the whole molecule. Whether a search finds such a form is partly chance, and can make similar precursors' binding differ by over 2 eV. The precursor's carbon has no sink in the model's main runs, so any that stays shuts the face, and limits the growth by assumption. A lack of deposition by the precursor alone, or a window's upper end, is therefore no sign that it's stable. In the other limit, if its carbon can also become graphite with no barrier, which may be too easy, the precursor alone still stops up to 650 °C in rev-vdW-DF2. Other residues, or fragments that don't reach bare C, can still shut the face, so that is no sign of stability either. IrO2 or IrO3 leaves as fast as its vapour pressure in the model allows at 325 to 650 °C in rev-vdW-DF2; 500 to 650 °C in r²SCAN+rVV10; 325 to 650 °C in optB88-vdW. That rate is an upper bound, and the pressure can be several powers of ten off, so any etching, onset or end of growth there is unsure. At 350 °C in optB88-vdW the cycles don't settle, but swing, and their mean is given. Such swings need the model's uniform layer, and may not be real. Up to 400 °C the film is etched as IrO3 in only some functionals (100 to 400 °C in RPBE), so that may be their error. At 100 °C that gas's vapour pressure is about 1e-16 Pa in rev-vdW-DF2, 1e-25 Pa in r²SCAN+rVV10, 1e-17 Pa in optB88-vdW and 1e3 Pa in RPBE. In rev-vdW-DF2 at 125 to 475 °C the cycles leave over 1.5 units of adsorbed oxide on each nm². It's crowded by its footprint, a rough rule on which the growth can depend strongly.", "rev-vdW-DF2": 623.0}, {"member": "IrCp(CO)2", "note": "None up to 923 K in RPBE. With shared crowding, none. At 375 °C rev-vdW-DF2 favours solid C after IrCp(CO)2, by 0.92 eV an atom; and IrO2 after O2, by 0.36 eV an atom. The model keeps such atoms on top, for another dose to remove, so a real film may be less pure, or that solid. In the model all sites are alike, and each fragment and top has the best place that was found, so on this face every site can act as the step's edge, and the terraces have no paths of their own. As the precursor lands, a ligand already lets go of much of its hold on the metal, so its binding includes that, and its first barriers aren't those of the whole molecule. Whether a search finds such a form is partly chance, and can make similar precursors' binding differ by over 2 eV. The precursor's carbon has no sink in the model's main runs, so any that stays shuts the face, and limits the growth by assumption. A lack of deposition by the precursor alone, or a window's upper end, is therefore no sign that it's stable. In the other limit, if its carbon can also become graphite with no barrier, which may be too easy, the precursor alone first goes on depositing at 425 °C in rev-vdW-DF2. Only bare C atoms and chains become graphite, so any other fragments can jam the face, and delay that by over 100 K. IrO2 or IrO3 leaves as fast as its vapour pressure in the model allows at 325 to 650 °C in rev-vdW-DF2; 500 to 650 °C in r²SCAN+rVV10; 325 to 650 °C in optB88-vdW. That rate is an upper bound, and the pressure can be several powers of ten off, so any etching, onset or end of growth there is unsure. At 250 °C in optB88-vdW the cycles don't settle, but swing, and their mean is given. Such swings need the model's uniform layer, and may not be real. Up to 400 °C the film is etched as IrO3 in only some functionals (100 to 400 °C in RPBE), so that may be their error. At 100 °C that gas's vapour pressure is about 1e-16 Pa in rev-vdW-DF2, 1e-25 Pa in r²SCAN+rVV10, 1e-17 Pa in optB88-vdW and 1e3 Pa in RPBE. In rev-vdW-DF2 at 125 to 475 °C the cycles leave over 1.5 units of adsorbed oxide on each nm². It's crowded by its footprint, a rough rule on which the growth can depend strongly.", "optB88-vdW": 523.0}]}, {"quantity": "the lowest temperature at which the precursor by itself goes on depositing its metal, or a carbide, nitride, oxide or phosphide of it, in K", "methods_and_checks": ["Our own mean-field simulations of thermal ALD on one face of the film, every 25 °C from 50 to 650 °C, with rate constants from plane-wave DFT: rev-vdW-DF2's structures and vibrations, and each functional's single points. Doses are 10 Pa of the precursor for 2 s and 100 Pa of each co-reactant for 10 s. optB88-vdW is close kin to rev-vdW-DF2, and RPBE has no dispersion, which can give a molecule a false barrier to landing. The model has only the film's own surface and buries free carbon only where a quantity says so, so it can miss the decomposition that ends a real window. It assumes that by-products never return, so that an uphill cycle can run, that a dose of Si or B limits itself, and that just one layer of a compound film can react in a cycle, and mixes freely. It also assumes that H and a co-reactant's own species don't crowd the precursor's, though in DFT's layers they do. Many windows rest on that, so a note gives rev-vdW-DF2's value with shared crowding where it differs. Each cycle has its own list of steps, whose choice can change a carbon-bearing precursor's growth hundreds of times, and decide whether there is any. A full layer can jam, since a step's products need their whole size in it, which can give a false lack of growth. Growth can be very sensitive to those sizes: making one residue 7% smaller cut one cycle's a hundredfold, and giving fragments that differ only in H their own sizes, in place of one, moved some onsets by over 200 K, in several functionals alike. Growth counts as the film's where it's near its composition, the precursor doesn't go on depositing with its residues, and no one foreign solid stays favoured, with over one atom a nm² of its foreign elements on the face, through all the doses (in unlimited growth, the precursor's) of the last cycle, or of most of the last ones where they swing. One usually is after some dose, so a real film may be impure. Growth doesn't count as self-limited where a longer dose of the precursor, or of a co-reactant with Al or Zn, was found to raise the deposit steeply, to several layers. All four functionals put every checked deposition from a halide, a carbonyl or RuO4 too far uphill, by about half of its enthalpy's mean size, so a lack of growth, or etching, may be false even where they agree. This model missed our pass mark against published processes (70% of each outcome right, and temperatures within 50 K, better than guessing their median and 75% in order). So did an earlier version, whose cases guided its changes. It ran at its own doses, on flat faces, and is fitted to no case, but wasn't built blind to any. Growth counted, self-limited or not, at any temperature that the paper tried, unless one foreign solid stayed favoured. The figures are rev-vdW-DF2's. Its new cases are too few for a pass. Of 6 processes that grew the metal, it grew it in 3, but all of those are just old cases with one more dose. In 6 that grew an oxide or a nitride, it grew no metal, but nothing else either. For 7 precursors, its temperatures of decomposition were a mean 219 K from the published ones (42% of the absolute temperature; +162 K with its sign), or 120 K (23%; +40 K) if their carbon can become graphite, against 85 K for guessing their median. Many of the published ones are only upper bounds, and one is disputed. On the old cases, which are no test of the changes, it grew the metal in 19 of the 24 that did (RPBE in 4, and rev-vdW-DF2 in 2 if every adsorbate crowds every other), and wrongly in 3 of the 11 that didn't. It was off by 78 K (16%; +58 K) in 18 lowest reported temperatures of growth, against 47 K for guessing, and by 267 K (50%; +255 K) in 8 of decomposition, or 126 K (24%; +37 K) with graphite, against 86 K. Temperatures outside 50 to 650 °C count as those ends, and without graphite 9 of the 15 precursors didn't decompose below 650 °C. Most of the processes that grew the metal burn the ligands of Ru, Rh or Ir, and none confirms the model's growth from a chloride, or of a silicide or an aluminide. The model also missed our pass mark on published processes for Co, Cu, Ni, Pt, W and four nitrides, with no silicide or aluminide among them. They were listed beforehand, but the model was then changed after runs on closely related cycles, and a few weren't calculated. In rev-vdW-DF2 it grew the metal in 13 of 15 that did (7 if every adsorbate crowds every other, and 4 in RPBE), though two of those were only a Cu precursor's own decomposition. The count stayed at 13 until more of nitrogen's steps were added, which made it 14, but that came after these results had been seen, so the gain is no test. It grew the metal in just 2 of 12 more that had been set aside as poorer tests. It grew a conducting nitride in 2 of 10 that did, and only from 450 °C. Of 28 that gave an oxide, another nitride or nothing, it wrongly grew the conductor in 11 (4 with that crowding), and nothing in 14. With O₂ or O₃ as the only co-reactant, all 12 processes of Co, Cu, Ni and W really gave oxides, but it gave the metal in 7. It was off by a mean 122 K (23% of the absolute temperature; +89 K with its sign) in 11 lowest reported temperatures of growth, most of all on the nitrides, against 79 K for guessing their median. In 11 temperatures of decomposition, many only bounds and none on Cu or Ni, it was off by 264 K (51%; +264 K), or 135 K (26%; +84 K) with graphite, against 66 K. Those figures count as 650 °C the 2 that didn't grow below that, and the 7 that didn't decompose (1 with graphite)."], "members": [{"member": "Ir(C2H4)2(acac)", "note": "No temperature can be given in rev-vdW-DF2, r²SCAN+rVV10, optB88-vdW and RPBE. In the model all sites are alike, and each fragment and top has the best place that was found, so on this face every site can act as the step's edge, and the terraces have no paths of their own. The precursor's carbon has no sink in the model's main runs, so any that stays shuts the face, and limits the growth by assumption. A lack of deposition by the precursor alone, or a window's upper end, is therefore no sign that it's stable. In the other limit, if its carbon can also become graphite with no barrier, which may be too easy, the precursor alone first goes on depositing at 200 °C in rev-vdW-DF2. Only bare C atoms and chains become graphite, so any other fragments can jam the face, and delay that by over 100 K."}, {"member": "Ir(C2H4)2Cp", "note": "No temperature can be given in rev-vdW-DF2, r²SCAN+rVV10, optB88-vdW and RPBE. In the model all sites are alike, and each fragment and top has the best place that was found, so on this face every site can act as the step's edge, and the terraces have no paths of their own. As the precursor lands, a ligand already lets go of much of its hold on the metal, so its binding includes that, and its first barriers aren't those of the whole molecule. Whether a search finds such a form is partly chance, and can make similar precursors' binding differ by over 2 eV. The precursor's carbon has no sink in the model's main runs, so any that stays shuts the face, and limits the growth by assumption. A lack of deposition by the precursor alone, or a window's upper end, is therefore no sign that it's stable. In the other limit, if its carbon can also become graphite with no barrier, which may be too easy, the precursor alone first goes on depositing at 400 °C in rev-vdW-DF2. Only bare C atoms and chains become graphite, so any other fragments can jam the face, and delay that by over 100 K."}, {"member": "Ir(CH2CHCH2)(CO)3", "note": "Perhaps lower in rev-vdW-DF2 and optB88-vdW. With shared crowding, 348 K. In the model all sites are alike, and each fragment and top has the best place that was found, so on this face every site can act as the step's edge, and the terraces have no paths of their own. As the precursor lands, a ligand already lets go of much of its hold on the metal, so its binding includes that, and its first barriers aren't those of the whole molecule. Whether a search finds such a form is partly chance, and can make similar precursors' binding differ by over 2 eV. The precursor's carbon has no sink in the model's main runs, so any that stays shuts the face, and limits the growth by assumption. A lack of deposition by the precursor alone, or a window's upper end, is therefore no sign that it's stable. In the other limit, if its carbon can also become graphite with no barrier, which may be too easy, the precursor alone first goes on depositing at 50 °C in rev-vdW-DF2. Only bare C atoms and chains become graphite, so any other fragments can jam the face, and delay that by over 100 K.", "rev-vdW-DF2": 323.0, "r²SCAN+rVV10": 348.0, "optB88-vdW": 323.0, "RPBE": 498.0}, {"member": "Ir(CH2CHCH2)3", "note": "Perhaps lower in rev-vdW-DF2, r²SCAN+rVV10 and optB88-vdW. In the model all sites are alike, and each fragment and top has the best place that was found, so on this face every site can act as the step's edge, and the terraces have no paths of their own. As the precursor lands, a ligand already lets go of much of its hold on the metal, so its binding includes that, and its first barriers aren't those of the whole molecule. Whether a search finds such a form is partly chance, and can make similar precursors' binding differ by over 2 eV. The precursor's carbon has no sink in the model's main runs, so any that stays shuts the face, and limits the growth by assumption. A lack of deposition by the precursor alone, or a window's upper end, is therefore no sign that it's stable. In the other limit, if its carbon can also become graphite with no barrier, which may be too easy, the precursor alone first goes on depositing at 50 °C in rev-vdW-DF2. Only bare C atoms and chains become graphite, so any other fragments can jam the face, and delay that by over 100 K.", "rev-vdW-DF2": 323.0, "r²SCAN+rVV10": 323.0, "optB88-vdW": 323.0, "RPBE": 523.0}, {"member": "Ir(CH2CHCHCH2)Cp", "note": "No temperature can be given in r²SCAN+rVV10 and RPBE. With shared crowding, none. In the model all sites are alike, and each fragment and top has the best place that was found, so on this face every site can act as the step's edge, and the terraces have no paths of their own. As the precursor lands, a ligand already lets go of much of its hold on the metal, so its binding includes that, and its first barriers aren't those of the whole molecule. Whether a search finds such a form is partly chance, and can make similar precursors' binding differ by over 2 eV. The precursor's carbon has no sink in the model's main runs, so any that stays shuts the face, and limits the growth by assumption. A lack of deposition by the precursor alone, or a window's upper end, is therefore no sign that it's stable. In the other limit, if its carbon can also become graphite with no barrier, which may be too easy, the precursor alone first goes on depositing at 375 °C in rev-vdW-DF2. Only bare C atoms and chains become graphite, so any other fragments can jam the face, and delay that by over 100 K.", "rev-vdW-DF2": 898.0, "optB88-vdW": 848.0}, {"member": "Ir(EtCp)(chd)", "note": "No temperature can be given in r²SCAN+rVV10. Perhaps lower in rev-vdW-DF2 and optB88-vdW. In the model all sites are alike, and each fragment and top has the best place that was found, so on this face every site can act as the step's edge, and the terraces have no paths of their own. As the precursor lands, a ligand already lets go of much of its hold on the metal, so its binding includes that, and its first barriers aren't those of the whole molecule. Whether a search finds such a form is partly chance, and can make similar precursors' binding differ by over 2 eV. The precursor's carbon has no sink in the model's main runs, so any that stays shuts the face, and limits the growth by assumption. A lack of deposition by the precursor alone, or a window's upper end, is therefore no sign that it's stable. In the other limit, if its carbon can also become graphite with no barrier, which may be too easy, the precursor alone first goes on depositing at 50 °C in rev-vdW-DF2. Only bare C atoms and chains become graphite, so any other fragments can jam the face, and delay that by over 100 K.", "rev-vdW-DF2": 323.0, "optB88-vdW": 323.0, "RPBE": 398.0}, {"member": "Ir(EtCp)(cod)", "note": "No temperature can be given in rev-vdW-DF2, r²SCAN+rVV10, optB88-vdW and RPBE. In the model all sites are alike, and each fragment and top has the best place that was found, so on this face every site can act as the step's edge, and the terraces have no paths of their own. As the precursor lands, a ligand already lets go of much of its hold on the metal, so its binding includes that, and its first barriers aren't those of the whole molecule. Whether a search finds such a form is partly chance, and can make similar precursors' binding differ by over 2 eV. The precursor's carbon has no sink in the model's main runs, so any that stays shuts the face, and limits the growth by assumption. A lack of deposition by the precursor alone, or a window's upper end, is therefore no sign that it's stable. In the other limit, if its carbon can also become graphite with no barrier, which may be too easy, the precursor alone first goes on depositing at 375 °C in rev-vdW-DF2. Only bare C atoms and chains become graphite, so any other fragments can jam the face, and delay that by over 100 K."}, {"member": "Ir(MeCp)(chd)", "note": "No temperature can be given in RPBE. At 50 °C in optB88-vdW the deposit rises in step with the precursor's dose, though the precursor alone deposits almost nothing. That run has only the shared steps, and may crowd the precursor's own O, N or Si differently, so either result may be false. In the model all sites are alike, and each fragment and top has the best place that was found, so on this face every site can act as the step's edge, and the terraces have no paths of their own. As the precursor lands, a ligand already lets go of much of its hold on the metal, so its binding includes that, and its first barriers aren't those of the whole molecule. Whether a search finds such a form is partly chance, and can make similar precursors' binding differ by over 2 eV. The precursor's carbon has no sink in the model's main runs, so any that stays shuts the face, and limits the growth by assumption. A lack of deposition by the precursor alone, or a window's upper end, is therefore no sign that it's stable. In the other limit, if its carbon can also become graphite with no barrier, which may be too easy, the precursor alone first goes on depositing at 75 °C in rev-vdW-DF2. Only bare C atoms and chains become graphite, so any other fragments can jam the face, and delay that by over 100 K.", "rev-vdW-DF2": 348.0, "r²SCAN+rVV10": 373.0, "optB88-vdW": 348.0}, {"member": "Ir(MeCp)(cod)", "note": "No temperature can be given in rev-vdW-DF2, r²SCAN+rVV10, optB88-vdW and RPBE. In the model all sites are alike, and each fragment and top has the best place that was found, so on this face every site can act as the step's edge, and the terraces have no paths of their own. As the precursor lands, a ligand already lets go of much of its hold on the metal, so its binding includes that, and its first barriers aren't those of the whole molecule. Whether a search finds such a form is partly chance, and can make similar precursors' binding differ by over 2 eV. The precursor's carbon has no sink in the model's main runs, so any that stays shuts the face, and limits the growth by assumption. A lack of deposition by the precursor alone, or a window's upper end, is therefore no sign that it's stable. In the other limit, if its carbon can also become graphite with no barrier, which may be too easy, the precursor alone first goes on depositing at 375 °C in rev-vdW-DF2. Only bare C atoms and chains become graphite, so any other fragments can jam the face, and delay that by over 100 K."}, {"member": "Ir(acac)(CO)2", "note": "No temperature can be given in RPBE. With shared crowding, 648 K. In the model all sites are alike, and each fragment and top has the best place that was found, so on this face every site can act as the step's edge, and the terraces have no paths of their own. As the precursor lands, a ligand already lets go of much of its hold on the metal, so its binding includes that, and its first barriers aren't those of the whole molecule. Whether a search finds such a form is partly chance, and can make similar precursors' binding differ by over 2 eV. The precursor's carbon has no sink in the model's main runs, so any that stays shuts the face, and limits the growth by assumption. A lack of deposition by the precursor alone, or a window's upper end, is therefore no sign that it's stable. In the other limit, if its carbon can also become graphite with no barrier, which may be too easy, the precursor alone first goes on depositing at 200 °C in rev-vdW-DF2. Only bare C atoms and chains become graphite, so any other fragments can jam the face, and delay that by over 100 K.", "rev-vdW-DF2": 898.0, "r²SCAN+rVV10": 823.0, "optB88-vdW": 523.0}, {"member": "Ir(acac)3", "note": "No temperature can be given in rev-vdW-DF2, r²SCAN+rVV10, optB88-vdW and RPBE. In the model all sites are alike, and each fragment and top has the best place that was found, so on this face every site can act as the step's edge, and the terraces have no paths of their own. The precursor's carbon has no sink in the model's main runs, so any that stays shuts the face, and limits the growth by assumption. A lack of deposition by the precursor alone, or a window's upper end, is therefore no sign that it's stable. In the other limit, if its carbon can also become graphite with no barrier, which may be too easy, the precursor alone first goes on depositing at 250 °C in rev-vdW-DF2. Only bare C atoms and chains become graphite, so any other fragments can jam the face, and delay that by over 100 K."}, {"member": "Ir(cod)Cp", "note": "No temperature can be given in rev-vdW-DF2, r²SCAN+rVV10, optB88-vdW and RPBE. In the model all sites are alike, and each fragment and top has the best place that was found, so on this face every site can act as the step's edge, and the terraces have no paths of their own. As the precursor lands, a ligand already lets go of much of its hold on the metal, so its binding includes that, and its first barriers aren't those of the whole molecule. Whether a search finds such a form is partly chance, and can make similar precursors' binding differ by over 2 eV. The precursor's carbon has no sink in the model's main runs, so any that stays shuts the face, and limits the growth by assumption. A lack of deposition by the precursor alone, or a window's upper end, is therefore no sign that it's stable. In the other limit, if its carbon can also become graphite with no barrier, which may be too easy, the precursor alone first goes on depositing at 400 °C in rev-vdW-DF2. Only bare C atoms and chains become graphite, so any other fragments can jam the face, and delay that by over 100 K."}, {"member": "Ir(hfac)(CO)2", "note": "No temperature can be given in rev-vdW-DF2, r²SCAN+rVV10, optB88-vdW and RPBE. In the model all sites are alike, and each fragment and top has the best place that was found, so on this face every site can act as the step's edge, and the terraces have no paths of their own. As the precursor lands, a ligand already lets go of much of its hold on the metal, so its binding includes that, and its first barriers aren't those of the whole molecule. Whether a search finds such a form is partly chance, and can make similar precursors' binding differ by over 2 eV. The precursor's carbon has no sink in the model's main runs, so any that stays shuts the face, and limits the growth by assumption. A lack of deposition by the precursor alone, or a window's upper end, is therefore no sign that it's stable. In the other limit, if its carbon can also become graphite with no barrier, which may be too easy, the precursor alone still stops up to 650 °C in rev-vdW-DF2. Other residues, or fragments that don't reach bare C, can still shut the face, so that is no sign of stability either."}, {"member": "IrCp(CO)2", "note": "No temperature can be given in rev-vdW-DF2, r²SCAN+rVV10 and RPBE. In the model all sites are alike, and each fragment and top has the best place that was found, so on this face every site can act as the step's edge, and the terraces have no paths of their own. As the precursor lands, a ligand already lets go of much of its hold on the metal, so its binding includes that, and its first barriers aren't those of the whole molecule. Whether a search finds such a form is partly chance, and can make similar precursors' binding differ by over 2 eV. The precursor's carbon has no sink in the model's main runs, so any that stays shuts the face, and limits the growth by assumption. A lack of deposition by the precursor alone, or a window's upper end, is therefore no sign that it's stable. In the other limit, if its carbon can also become graphite with no barrier, which may be too easy, the precursor alone first goes on depositing at 425 °C in rev-vdW-DF2. Only bare C atoms and chains become graphite, so any other fragments can jam the face, and delay that by over 100 K.", "optB88-vdW": 773.0}], "agreement": {"all methods but RPBE": {"on_each_member's_sign": {"agree": 6, "disagree": 0}, "on_each_pair's_order": {"agree": 8, "disagree": 0, "too_close_to_tell": 7}}, "all methods": {"on_each_member's_sign": {"agree": 6, "disagree": 0}, "on_each_pair's_order": {"agree": 8, "disagree": 0, "too_close_to_tell": 7}}, "rev-vdW-DF2 against optB88-vdW": {"on_each_member's_sign": {"agree": 6, "disagree": 0}, "on_each_pair's_order": {"agree": 8, "disagree": 0, "too_close_to_tell": 7}, "mean_difference": 70.8, "mean_absolute_difference_as_percent_of_the_mean_size": 15.8, "mean_absolute_difference_in_changes_between_members_as_percent_of_their_mean_size": 62.3}, "r²SCAN+rVV10 against optB88-vdW": {"on_each_member's_sign": {"agree": 4, "disagree": 0}, "on_each_pair's_order": {"agree": 3, "disagree": 0, "too_close_to_tell": 3}, "mean_difference": 87.5, "mean_absolute_difference_as_percent_of_the_mean_size": 23.1, "mean_absolute_difference_in_changes_between_members_as_percent_of_their_mean_size": 144.0}, "RPBE against optB88-vdW": {"on_each_member's_sign": {"agree": 3, "disagree": 0}, "on_each_pair's_order": {"agree": 0, "disagree": 0, "too_close_to_tell": 3}, "mean_difference": 150.0, "mean_absolute_difference_as_percent_of_the_mean_size": 46.4, "mean_absolute_difference_in_changes_between_members_as_percent_of_their_mean_size": null}}}, {"quantity": "the lowest temperature at which one dose of the precursor by itself leaves a C atom a nm² in broken ligands, in K", "methods_and_checks": ["Our own mean-field simulations of thermal ALD on one face of the film, every 25 °C from 50 to 650 °C, with rate constants from plane-wave DFT: rev-vdW-DF2's structures and vibrations, and each functional's single points. Doses are 10 Pa of the precursor for 2 s and 100 Pa of each co-reactant for 10 s. optB88-vdW is close kin to rev-vdW-DF2, and RPBE has no dispersion, which can give a molecule a false barrier to landing. The model has only the film's own surface and buries free carbon only where a quantity says so, so it can miss the decomposition that ends a real window. It assumes that by-products never return, so that an uphill cycle can run, that a dose of Si or B limits itself, and that just one layer of a compound film can react in a cycle, and mixes freely. It also assumes that H and a co-reactant's own species don't crowd the precursor's, though in DFT's layers they do. Many windows rest on that, so a note gives rev-vdW-DF2's value with shared crowding where it differs. Each cycle has its own list of steps, whose choice can change a carbon-bearing precursor's growth hundreds of times, and decide whether there is any. A full layer can jam, since a step's products need their whole size in it, which can give a false lack of growth. Growth can be very sensitive to those sizes: making one residue 7% smaller cut one cycle's a hundredfold, and giving fragments that differ only in H their own sizes, in place of one, moved some onsets by over 200 K, in several functionals alike. Growth counts as the film's where it's near its composition, the precursor doesn't go on depositing with its residues, and no one foreign solid stays favoured, with over one atom a nm² of its foreign elements on the face, through all the doses (in unlimited growth, the precursor's) of the last cycle, or of most of the last ones where they swing. One usually is after some dose, so a real film may be impure. Growth doesn't count as self-limited where a longer dose of the precursor, or of a co-reactant with Al or Zn, was found to raise the deposit steeply, to several layers. All four functionals put every checked deposition from a halide, a carbonyl or RuO4 too far uphill, by about half of its enthalpy's mean size, so a lack of growth, or etching, may be false even where they agree. This model missed our pass mark against published processes (70% of each outcome right, and temperatures within 50 K, better than guessing their median and 75% in order). So did an earlier version, whose cases guided its changes. It ran at its own doses, on flat faces, and is fitted to no case, but wasn't built blind to any. Growth counted, self-limited or not, at any temperature that the paper tried, unless one foreign solid stayed favoured. The figures are rev-vdW-DF2's. Its new cases are too few for a pass. Of 6 processes that grew the metal, it grew it in 3, but all of those are just old cases with one more dose. In 6 that grew an oxide or a nitride, it grew no metal, but nothing else either. For 7 precursors, its temperatures of decomposition were a mean 219 K from the published ones (42% of the absolute temperature; +162 K with its sign), or 120 K (23%; +40 K) if their carbon can become graphite, against 85 K for guessing their median. Many of the published ones are only upper bounds, and one is disputed. On the old cases, which are no test of the changes, it grew the metal in 19 of the 24 that did (RPBE in 4, and rev-vdW-DF2 in 2 if every adsorbate crowds every other), and wrongly in 3 of the 11 that didn't. It was off by 78 K (16%; +58 K) in 18 lowest reported temperatures of growth, against 47 K for guessing, and by 267 K (50%; +255 K) in 8 of decomposition, or 126 K (24%; +37 K) with graphite, against 86 K. Temperatures outside 50 to 650 °C count as those ends, and without graphite 9 of the 15 precursors didn't decompose below 650 °C. Most of the processes that grew the metal burn the ligands of Ru, Rh or Ir, and none confirms the model's growth from a chloride, or of a silicide or an aluminide. The model also missed our pass mark on published processes for Co, Cu, Ni, Pt, W and four nitrides, with no silicide or aluminide among them. They were listed beforehand, but the model was then changed after runs on closely related cycles, and a few weren't calculated. In rev-vdW-DF2 it grew the metal in 13 of 15 that did (7 if every adsorbate crowds every other, and 4 in RPBE), though two of those were only a Cu precursor's own decomposition. The count stayed at 13 until more of nitrogen's steps were added, which made it 14, but that came after these results had been seen, so the gain is no test. It grew the metal in just 2 of 12 more that had been set aside as poorer tests. It grew a conducting nitride in 2 of 10 that did, and only from 450 °C. Of 28 that gave an oxide, another nitride or nothing, it wrongly grew the conductor in 11 (4 with that crowding), and nothing in 14. With O₂ or O₃ as the only co-reactant, all 12 processes of Co, Cu, Ni and W really gave oxides, but it gave the metal in 7. It was off by a mean 122 K (23% of the absolute temperature; +89 K with its sign) in 11 lowest reported temperatures of growth, most of all on the nitrides, against 79 K for guessing their median. In 11 temperatures of decomposition, many only bounds and none on Cu or Ni, it was off by 264 K (51%; +264 K), or 135 K (26%; +84 K) with graphite, against 66 K. Those figures count as 650 °C the 2 that didn't grow below that, and the 7 that didn't decompose (1 with graphite)."], "members": [{"member": "Ir(C2H4)2(acac)", "note": "Perhaps lower in rev-vdW-DF2, r²SCAN+rVV10, optB88-vdW and RPBE. In the model all sites are alike, and each fragment and top has the best place that was found, so on this face every site can act as the step's edge, and the terraces have no paths of their own. The precursor's carbon has no sink in the model's main runs, so any that stays shuts the face, and limits the growth by assumption. A lack of deposition by the precursor alone, or a window's upper end, is therefore no sign that it's stable. In the other limit, if its carbon can also become graphite with no barrier, which may be too easy, the precursor alone first goes on depositing at 200 °C in rev-vdW-DF2. Only bare C atoms and chains become graphite, so any other fragments can jam the face, and delay that by over 100 K.", "rev-vdW-DF2": 323.0, "r²SCAN+rVV10": 323.0, "optB88-vdW": 323.0, "RPBE": 323.0}, {"member": "Ir(C2H4)2Cp", "note": "Perhaps lower in rev-vdW-DF2, r²SCAN+rVV10, optB88-vdW and RPBE. In the model all sites are alike, and each fragment and top has the best place that was found, so on this face every site can act as the step's edge, and the terraces have no paths of their own. As the precursor lands, a ligand already lets go of much of its hold on the metal, so its binding includes that, and its first barriers aren't those of the whole molecule. Whether a search finds such a form is partly chance, and can make similar precursors' binding differ by over 2 eV. The precursor's carbon has no sink in the model's main runs, so any that stays shuts the face, and limits the growth by assumption. A lack of deposition by the precursor alone, or a window's upper end, is therefore no sign that it's stable. In the other limit, if its carbon can also become graphite with no barrier, which may be too easy, the precursor alone first goes on depositing at 400 °C in rev-vdW-DF2. Only bare C atoms and chains become graphite, so any other fragments can jam the face, and delay that by over 100 K.", "rev-vdW-DF2": 323.0, "r²SCAN+rVV10": 323.0, "optB88-vdW": 323.0, "RPBE": 323.0}, {"member": "Ir(CH2CHCH2)(CO)3", "note": "Perhaps lower in RPBE. With shared crowding, 323 K. In the model all sites are alike, and each fragment and top has the best place that was found, so on this face every site can act as the step's edge, and the terraces have no paths of their own. As the precursor lands, a ligand already lets go of much of its hold on the metal, so its binding includes that, and its first barriers aren't those of the whole molecule. Whether a search finds such a form is partly chance, and can make similar precursors' binding differ by over 2 eV. The precursor's carbon has no sink in the model's main runs, so any that stays shuts the face, and limits the growth by assumption. A lack of deposition by the precursor alone, or a window's upper end, is therefore no sign that it's stable. In the other limit, if its carbon can also become graphite with no barrier, which may be too easy, the precursor alone first goes on depositing at 50 °C in rev-vdW-DF2. Only bare C atoms and chains become graphite, so any other fragments can jam the face, and delay that by over 100 K.", "rev-vdW-DF2": 373.0, "r²SCAN+rVV10": 348.0, "optB88-vdW": 398.0, "RPBE": 323.0}, {"member": "Ir(CH2CHCH2)3", "note": "Perhaps lower in rev-vdW-DF2, r²SCAN+rVV10, optB88-vdW and RPBE. In the model all sites are alike, and each fragment and top has the best place that was found, so on this face every site can act as the step's edge, and the terraces have no paths of their own. As the precursor lands, a ligand already lets go of much of its hold on the metal, so its binding includes that, and its first barriers aren't those of the whole molecule. Whether a search finds such a form is partly chance, and can make similar precursors' binding differ by over 2 eV. The precursor's carbon has no sink in the model's main runs, so any that stays shuts the face, and limits the growth by assumption. A lack of deposition by the precursor alone, or a window's upper end, is therefore no sign that it's stable. In the other limit, if its carbon can also become graphite with no barrier, which may be too easy, the precursor alone first goes on depositing at 50 °C in rev-vdW-DF2. Only bare C atoms and chains become graphite, so any other fragments can jam the face, and delay that by over 100 K.", "rev-vdW-DF2": 323.0, "r²SCAN+rVV10": 323.0, "optB88-vdW": 323.0, "RPBE": 323.0}, {"member": "Ir(CH2CHCHCH2)Cp", "note": "Perhaps lower in rev-vdW-DF2, r²SCAN+rVV10, optB88-vdW and RPBE. In the model all sites are alike, and each fragment and top has the best place that was found, so on this face every site can act as the step's edge, and the terraces have no paths of their own. As the precursor lands, a ligand already lets go of much of its hold on the metal, so its binding includes that, and its first barriers aren't those of the whole molecule. Whether a search finds such a form is partly chance, and can make similar precursors' binding differ by over 2 eV. The precursor's carbon has no sink in the model's main runs, so any that stays shuts the face, and limits the growth by assumption. A lack of deposition by the precursor alone, or a window's upper end, is therefore no sign that it's stable. In the other limit, if its carbon can also become graphite with no barrier, which may be too easy, the precursor alone first goes on depositing at 375 °C in rev-vdW-DF2. Only bare C atoms and chains become graphite, so any other fragments can jam the face, and delay that by over 100 K.", "rev-vdW-DF2": 323.0, "r²SCAN+rVV10": 323.0, "optB88-vdW": 323.0, "RPBE": 323.0}, {"member": "Ir(EtCp)(chd)", "note": "Perhaps lower in rev-vdW-DF2, r²SCAN+rVV10, optB88-vdW and RPBE. In the model all sites are alike, and each fragment and top has the best place that was found, so on this face every site can act as the step's edge, and the terraces have no paths of their own. As the precursor lands, a ligand already lets go of much of its hold on the metal, so its binding includes that, and its first barriers aren't those of the whole molecule. Whether a search finds such a form is partly chance, and can make similar precursors' binding differ by over 2 eV. The precursor's carbon has no sink in the model's main runs, so any that stays shuts the face, and limits the growth by assumption. A lack of deposition by the precursor alone, or a window's upper end, is therefore no sign that it's stable. In the other limit, if its carbon can also become graphite with no barrier, which may be too easy, the precursor alone first goes on depositing at 50 °C in rev-vdW-DF2. Only bare C atoms and chains become graphite, so any other fragments can jam the face, and delay that by over 100 K.", "rev-vdW-DF2": 323.0, "r²SCAN+rVV10": 323.0, "optB88-vdW": 323.0, "RPBE": 323.0}, {"member": "Ir(EtCp)(cod)", "note": "Perhaps lower in rev-vdW-DF2, r²SCAN+rVV10, optB88-vdW and RPBE. In the model all sites are alike, and each fragment and top has the best place that was found, so on this face every site can act as the step's edge, and the terraces have no paths of their own. As the precursor lands, a ligand already lets go of much of its hold on the metal, so its binding includes that, and its first barriers aren't those of the whole molecule. Whether a search finds such a form is partly chance, and can make similar precursors' binding differ by over 2 eV. The precursor's carbon has no sink in the model's main runs, so any that stays shuts the face, and limits the growth by assumption. A lack of deposition by the precursor alone, or a window's upper end, is therefore no sign that it's stable. In the other limit, if its carbon can also become graphite with no barrier, which may be too easy, the precursor alone first goes on depositing at 375 °C in rev-vdW-DF2. Only bare C atoms and chains become graphite, so any other fragments can jam the face, and delay that by over 100 K.", "rev-vdW-DF2": 323.0, "r²SCAN+rVV10": 323.0, "optB88-vdW": 323.0, "RPBE": 323.0}, {"member": "Ir(MeCp)(chd)", "note": "Perhaps lower in rev-vdW-DF2, r²SCAN+rVV10, optB88-vdW and RPBE. At 50 °C in optB88-vdW the deposit rises in step with the precursor's dose, though the precursor alone deposits almost nothing. That run has only the shared steps, and may crowd the precursor's own O, N or Si differently, so either result may be false. In the model all sites are alike, and each fragment and top has the best place that was found, so on this face every site can act as the step's edge, and the terraces have no paths of their own. As the precursor lands, a ligand already lets go of much of its hold on the metal, so its binding includes that, and its first barriers aren't those of the whole molecule. Whether a search finds such a form is partly chance, and can make similar precursors' binding differ by over 2 eV. The precursor's carbon has no sink in the model's main runs, so any that stays shuts the face, and limits the growth by assumption. A lack of deposition by the precursor alone, or a window's upper end, is therefore no sign that it's stable. In the other limit, if its carbon can also become graphite with no barrier, which may be too easy, the precursor alone first goes on depositing at 75 °C in rev-vdW-DF2. Only bare C atoms and chains become graphite, so any other fragments can jam the face, and delay that by over 100 K.", "rev-vdW-DF2": 323.0, "r²SCAN+rVV10": 323.0, "optB88-vdW": 323.0, "RPBE": 323.0}, {"member": "Ir(MeCp)(cod)", "note": "Perhaps lower in rev-vdW-DF2, r²SCAN+rVV10, optB88-vdW and RPBE. In the model all sites are alike, and each fragment and top has the best place that was found, so on this face every site can act as the step's edge, and the terraces have no paths of their own. As the precursor lands, a ligand already lets go of much of its hold on the metal, so its binding includes that, and its first barriers aren't those of the whole molecule. Whether a search finds such a form is partly chance, and can make similar precursors' binding differ by over 2 eV. The precursor's carbon has no sink in the model's main runs, so any that stays shuts the face, and limits the growth by assumption. A lack of deposition by the precursor alone, or a window's upper end, is therefore no sign that it's stable. In the other limit, if its carbon can also become graphite with no barrier, which may be too easy, the precursor alone first goes on depositing at 375 °C in rev-vdW-DF2. Only bare C atoms and chains become graphite, so any other fragments can jam the face, and delay that by over 100 K.", "rev-vdW-DF2": 323.0, "r²SCAN+rVV10": 323.0, "optB88-vdW": 323.0, "RPBE": 323.0}, {"member": "Ir(acac)(CO)2", "note": "Perhaps lower in rev-vdW-DF2, r²SCAN+rVV10, optB88-vdW and RPBE. In the model all sites are alike, and each fragment and top has the best place that was found, so on this face every site can act as the step's edge, and the terraces have no paths of their own. As the precursor lands, a ligand already lets go of much of its hold on the metal, so its binding includes that, and its first barriers aren't those of the whole molecule. Whether a search finds such a form is partly chance, and can make similar precursors' binding differ by over 2 eV. The precursor's carbon has no sink in the model's main runs, so any that stays shuts the face, and limits the growth by assumption. A lack of deposition by the precursor alone, or a window's upper end, is therefore no sign that it's stable. In the other limit, if its carbon can also become graphite with no barrier, which may be too easy, the precursor alone first goes on depositing at 200 °C in rev-vdW-DF2. Only bare C atoms and chains become graphite, so any other fragments can jam the face, and delay that by over 100 K.", "rev-vdW-DF2": 323.0, "r²SCAN+rVV10": 323.0, "optB88-vdW": 323.0, "RPBE": 323.0}, {"member": "Ir(acac)3", "note": "None up to 923 K in RPBE. Perhaps lower in rev-vdW-DF2, r²SCAN+rVV10 and optB88-vdW. In the model all sites are alike, and each fragment and top has the best place that was found, so on this face every site can act as the step's edge, and the terraces have no paths of their own. The precursor's carbon has no sink in the model's main runs, so any that stays shuts the face, and limits the growth by assumption. A lack of deposition by the precursor alone, or a window's upper end, is therefore no sign that it's stable. In the other limit, if its carbon can also become graphite with no barrier, which may be too easy, the precursor alone first goes on depositing at 250 °C in rev-vdW-DF2. Only bare C atoms and chains become graphite, so any other fragments can jam the face, and delay that by over 100 K.", "rev-vdW-DF2": 323.0, "r²SCAN+rVV10": 323.0, "optB88-vdW": 323.0}, {"member": "Ir(cod)Cp", "note": "Perhaps lower in rev-vdW-DF2, r²SCAN+rVV10, optB88-vdW and RPBE. In the model all sites are alike, and each fragment and top has the best place that was found, so on this face every site can act as the step's edge, and the terraces have no paths of their own. As the precursor lands, a ligand already lets go of much of its hold on the metal, so its binding includes that, and its first barriers aren't those of the whole molecule. Whether a search finds such a form is partly chance, and can make similar precursors' binding differ by over 2 eV. The precursor's carbon has no sink in the model's main runs, so any that stays shuts the face, and limits the growth by assumption. A lack of deposition by the precursor alone, or a window's upper end, is therefore no sign that it's stable. In the other limit, if its carbon can also become graphite with no barrier, which may be too easy, the precursor alone first goes on depositing at 400 °C in rev-vdW-DF2. Only bare C atoms and chains become graphite, so any other fragments can jam the face, and delay that by over 100 K.", "rev-vdW-DF2": 323.0, "r²SCAN+rVV10": 323.0, "optB88-vdW": 323.0, "RPBE": 323.0}, {"member": "Ir(hfac)(CO)2", "note": "Perhaps lower in rev-vdW-DF2, r²SCAN+rVV10, optB88-vdW and RPBE. In the model all sites are alike, and each fragment and top has the best place that was found, so on this face every site can act as the step's edge, and the terraces have no paths of their own. As the precursor lands, a ligand already lets go of much of its hold on the metal, so its binding includes that, and its first barriers aren't those of the whole molecule. Whether a search finds such a form is partly chance, and can make similar precursors' binding differ by over 2 eV. The precursor's carbon has no sink in the model's main runs, so any that stays shuts the face, and limits the growth by assumption. A lack of deposition by the precursor alone, or a window's upper end, is therefore no sign that it's stable. In the other limit, if its carbon can also become graphite with no barrier, which may be too easy, the precursor alone still stops up to 650 °C in rev-vdW-DF2. Other residues, or fragments that don't reach bare C, can still shut the face, so that is no sign of stability either.", "rev-vdW-DF2": 323.0, "r²SCAN+rVV10": 323.0, "optB88-vdW": 323.0, "RPBE": 323.0}, {"member": "IrCp(CO)2", "note": "Perhaps lower in rev-vdW-DF2, r²SCAN+rVV10, optB88-vdW and RPBE. In the model all sites are alike, and each fragment and top has the best place that was found, so on this face every site can act as the step's edge, and the terraces have no paths of their own. As the precursor lands, a ligand already lets go of much of its hold on the metal, so its binding includes that, and its first barriers aren't those of the whole molecule. Whether a search finds such a form is partly chance, and can make similar precursors' binding differ by over 2 eV. The precursor's carbon has no sink in the model's main runs, so any that stays shuts the face, and limits the growth by assumption. A lack of deposition by the precursor alone, or a window's upper end, is therefore no sign that it's stable. In the other limit, if its carbon can also become graphite with no barrier, which may be too easy, the precursor alone first goes on depositing at 425 °C in rev-vdW-DF2. Only bare C atoms and chains become graphite, so any other fragments can jam the face, and delay that by over 100 K.", "rev-vdW-DF2": 323.0, "r²SCAN+rVV10": 323.0, "optB88-vdW": 323.0, "RPBE": 323.0}], "agreement": {"all methods but RPBE": {"on_each_member's_sign": {"agree": 14, "disagree": 0}, "on_each_pair's_order": {"agree": 0, "disagree": 0, "too_close_to_tell": 91}}, "all methods": {"on_each_member's_sign": {"agree": 14, "disagree": 0}, "on_each_pair's_order": {"agree": 0, "disagree": 0, "too_close_to_tell": 91}}, "r²SCAN+rVV10 against rev-vdW-DF2": {"on_each_member's_sign": {"agree": 14, "disagree": 0}, "on_each_pair's_order": {"agree": 0, "disagree": 0, "too_close_to_tell": 91}, "mean_difference": -1.79, "mean_absolute_difference_as_percent_of_the_mean_size": 0.5, "mean_absolute_difference_in_changes_between_members_as_percent_of_their_mean_size": null}, "optB88-vdW against rev-vdW-DF2": {"on_each_member's_sign": {"agree": 14, "disagree": 0}, "on_each_pair's_order": {"agree": 13, "disagree": 0, "too_close_to_tell": 78}, "mean_difference": 1.79, "mean_absolute_difference_as_percent_of_the_mean_size": 0.5, "mean_absolute_difference_in_changes_between_members_as_percent_of_their_mean_size": null}, "RPBE against rev-vdW-DF2": {"on_each_member's_sign": {"agree": 13, "disagree": 0}, "on_each_pair's_order": {"agree": 0, "disagree": 0, "too_close_to_tell": 78}, "mean_difference": -3.85, "mean_absolute_difference_as_percent_of_the_mean_size": 1.2, "mean_absolute_difference_in_changes_between_members_as_percent_of_their_mean_size": null}}}, {"quantity": "the lowest temperature at which the precursor by itself goes on depositing if its carbon can also become graphite with no barrier, in K", "methods_and_checks": ["Our own mean-field simulations of thermal ALD on one face of the film, every 25 °C from 50 to 650 °C, with rate constants from plane-wave DFT: rev-vdW-DF2's structures and vibrations, and each functional's single points. Doses are 10 Pa of the precursor for 2 s and 100 Pa of each co-reactant for 10 s. optB88-vdW is close kin to rev-vdW-DF2, and RPBE has no dispersion, which can give a molecule a false barrier to landing. The model has only the film's own surface and buries free carbon only where a quantity says so, so it can miss the decomposition that ends a real window. It assumes that by-products never return, so that an uphill cycle can run, that a dose of Si or B limits itself, and that just one layer of a compound film can react in a cycle, and mixes freely. It also assumes that H and a co-reactant's own species don't crowd the precursor's, though in DFT's layers they do. Many windows rest on that, so a note gives rev-vdW-DF2's value with shared crowding where it differs. Each cycle has its own list of steps, whose choice can change a carbon-bearing precursor's growth hundreds of times, and decide whether there is any. A full layer can jam, since a step's products need their whole size in it, which can give a false lack of growth. Growth can be very sensitive to those sizes: making one residue 7% smaller cut one cycle's a hundredfold, and giving fragments that differ only in H their own sizes, in place of one, moved some onsets by over 200 K, in several functionals alike. Growth counts as the film's where it's near its composition, the precursor doesn't go on depositing with its residues, and no one foreign solid stays favoured, with over one atom a nm² of its foreign elements on the face, through all the doses (in unlimited growth, the precursor's) of the last cycle, or of most of the last ones where they swing. One usually is after some dose, so a real film may be impure. Growth doesn't count as self-limited where a longer dose of the precursor, or of a co-reactant with Al or Zn, was found to raise the deposit steeply, to several layers. All four functionals put every checked deposition from a halide, a carbonyl or RuO4 too far uphill, by about half of its enthalpy's mean size, so a lack of growth, or etching, may be false even where they agree. This model missed our pass mark against published processes (70% of each outcome right, and temperatures within 50 K, better than guessing their median and 75% in order). So did an earlier version, whose cases guided its changes. It ran at its own doses, on flat faces, and is fitted to no case, but wasn't built blind to any. Growth counted, self-limited or not, at any temperature that the paper tried, unless one foreign solid stayed favoured. The figures are rev-vdW-DF2's. Its new cases are too few for a pass. Of 6 processes that grew the metal, it grew it in 3, but all of those are just old cases with one more dose. In 6 that grew an oxide or a nitride, it grew no metal, but nothing else either. For 7 precursors, its temperatures of decomposition were a mean 219 K from the published ones (42% of the absolute temperature; +162 K with its sign), or 120 K (23%; +40 K) if their carbon can become graphite, against 85 K for guessing their median. Many of the published ones are only upper bounds, and one is disputed. On the old cases, which are no test of the changes, it grew the metal in 19 of the 24 that did (RPBE in 4, and rev-vdW-DF2 in 2 if every adsorbate crowds every other), and wrongly in 3 of the 11 that didn't. It was off by 78 K (16%; +58 K) in 18 lowest reported temperatures of growth, against 47 K for guessing, and by 267 K (50%; +255 K) in 8 of decomposition, or 126 K (24%; +37 K) with graphite, against 86 K. Temperatures outside 50 to 650 °C count as those ends, and without graphite 9 of the 15 precursors didn't decompose below 650 °C. Most of the processes that grew the metal burn the ligands of Ru, Rh or Ir, and none confirms the model's growth from a chloride, or of a silicide or an aluminide. The model also missed our pass mark on published processes for Co, Cu, Ni, Pt, W and four nitrides, with no silicide or aluminide among them. They were listed beforehand, but the model was then changed after runs on closely related cycles, and a few weren't calculated. In rev-vdW-DF2 it grew the metal in 13 of 15 that did (7 if every adsorbate crowds every other, and 4 in RPBE), though two of those were only a Cu precursor's own decomposition. The count stayed at 13 until more of nitrogen's steps were added, which made it 14, but that came after these results had been seen, so the gain is no test. It grew the metal in just 2 of 12 more that had been set aside as poorer tests. It grew a conducting nitride in 2 of 10 that did, and only from 450 °C. Of 28 that gave an oxide, another nitride or nothing, it wrongly grew the conductor in 11 (4 with that crowding), and nothing in 14. With O₂ or O₃ as the only co-reactant, all 12 processes of Co, Cu, Ni and W really gave oxides, but it gave the metal in 7. It was off by a mean 122 K (23% of the absolute temperature; +89 K with its sign) in 11 lowest reported temperatures of growth, most of all on the nitrides, against 79 K for guessing their median. In 11 temperatures of decomposition, many only bounds and none on Cu or Ni, it was off by 264 K (51%; +264 K), or 135 K (26%; +84 K) with graphite, against 66 K. Those figures count as 650 °C the 2 that didn't grow below that, and the 7 that didn't decompose (1 with graphite)."], "members": [{"member": "Ir(C2H4)2(acac)", "note": "In the model all sites are alike, and each fragment and top has the best place that was found, so on this face every site can act as the step's edge, and the terraces have no paths of their own. The precursor's carbon has no sink in the model's main runs, so any that stays shuts the face, and limits the growth by assumption. A lack of deposition by the precursor alone, or a window's upper end, is therefore no sign that it's stable. In the other limit, if its carbon can also become graphite with no barrier, which may be too easy, the precursor alone first goes on depositing at 200 °C in rev-vdW-DF2. Only bare C atoms and chains become graphite, so any other fragments can jam the face, and delay that by over 100 K.", "rev-vdW-DF2": 473.0, "r²SCAN+rVV10": 498.0, "optB88-vdW": 498.0, "RPBE": 573.0}, {"member": "Ir(C2H4)2Cp", "note": "Perhaps lower in r²SCAN+rVV10. In the model all sites are alike, and each fragment and top has the best place that was found, so on this face every site can act as the step's edge, and the terraces have no paths of their own. As the precursor lands, a ligand already lets go of much of its hold on the metal, so its binding includes that, and its first barriers aren't those of the whole molecule. Whether a search finds such a form is partly chance, and can make similar precursors' binding differ by over 2 eV. The precursor's carbon has no sink in the model's main runs, so any that stays shuts the face, and limits the growth by assumption. A lack of deposition by the precursor alone, or a window's upper end, is therefore no sign that it's stable. In the other limit, if its carbon can also become graphite with no barrier, which may be too easy, the precursor alone first goes on depositing at 400 °C in rev-vdW-DF2. Only bare C atoms and chains become graphite, so any other fragments can jam the face, and delay that by over 100 K.", "r²SCAN+rVV10": 323.0, "RPBE": 623.0}, {"member": "Ir(CH2CHCH2)(CO)3", "note": "Perhaps lower in rev-vdW-DF2 and optB88-vdW. With shared crowding, 348 K. In the model all sites are alike, and each fragment and top has the best place that was found, so on this face every site can act as the step's edge, and the terraces have no paths of their own. As the precursor lands, a ligand already lets go of much of its hold on the metal, so its binding includes that, and its first barriers aren't those of the whole molecule. Whether a search finds such a form is partly chance, and can make similar precursors' binding differ by over 2 eV. The precursor's carbon has no sink in the model's main runs, so any that stays shuts the face, and limits the growth by assumption. A lack of deposition by the precursor alone, or a window's upper end, is therefore no sign that it's stable. In the other limit, if its carbon can also become graphite with no barrier, which may be too easy, the precursor alone first goes on depositing at 50 °C in rev-vdW-DF2. Only bare C atoms and chains become graphite, so any other fragments can jam the face, and delay that by over 100 K.", "rev-vdW-DF2": 323.0, "r²SCAN+rVV10": 348.0, "optB88-vdW": 323.0, "RPBE": 498.0}, {"member": "Ir(CH2CHCH2)3", "note": "Perhaps lower in rev-vdW-DF2, r²SCAN+rVV10 and optB88-vdW. In the model all sites are alike, and each fragment and top has the best place that was found, so on this face every site can act as the step's edge, and the terraces have no paths of their own. As the precursor lands, a ligand already lets go of much of its hold on the metal, so its binding includes that, and its first barriers aren't those of the whole molecule. Whether a search finds such a form is partly chance, and can make similar precursors' binding differ by over 2 eV. The precursor's carbon has no sink in the model's main runs, so any that stays shuts the face, and limits the growth by assumption. A lack of deposition by the precursor alone, or a window's upper end, is therefore no sign that it's stable. In the other limit, if its carbon can also become graphite with no barrier, which may be too easy, the precursor alone first goes on depositing at 50 °C in rev-vdW-DF2. Only bare C atoms and chains become graphite, so any other fragments can jam the face, and delay that by over 100 K.", "rev-vdW-DF2": 323.0, "r²SCAN+rVV10": 323.0, "optB88-vdW": 323.0, "RPBE": 523.0}, {"member": "Ir(CH2CHCHCH2)Cp", "note": "In the model all sites are alike, and each fragment and top has the best place that was found, so on this face every site can act as the step's edge, and the terraces have no paths of their own. As the precursor lands, a ligand already lets go of much of its hold on the metal, so its binding includes that, and its first barriers aren't those of the whole molecule. Whether a search finds such a form is partly chance, and can make similar precursors' binding differ by over 2 eV. The precursor's carbon has no sink in the model's main runs, so any that stays shuts the face, and limits the growth by assumption. A lack of deposition by the precursor alone, or a window's upper end, is therefore no sign that it's stable. In the other limit, if its carbon can also become graphite with no barrier, which may be too easy, the precursor alone first goes on depositing at 375 °C in rev-vdW-DF2. Only bare C atoms and chains become graphite, so any other fragments can jam the face, and delay that by over 100 K.", "rev-vdW-DF2": 648.0, "optB88-vdW": 623.0, "RPBE": 548.0}, {"member": "Ir(EtCp)(chd)", "note": "Perhaps lower in rev-vdW-DF2 and optB88-vdW. In the model all sites are alike, and each fragment and top has the best place that was found, so on this face every site can act as the step's edge, and the terraces have no paths of their own. As the precursor lands, a ligand already lets go of much of its hold on the metal, so its binding includes that, and its first barriers aren't those of the whole molecule. Whether a search finds such a form is partly chance, and can make similar precursors' binding differ by over 2 eV. The precursor's carbon has no sink in the model's main runs, so any that stays shuts the face, and limits the growth by assumption. A lack of deposition by the precursor alone, or a window's upper end, is therefore no sign that it's stable. In the other limit, if its carbon can also become graphite with no barrier, which may be too easy, the precursor alone first goes on depositing at 50 °C in rev-vdW-DF2. Only bare C atoms and chains become graphite, so any other fragments can jam the face, and delay that by over 100 K.", "rev-vdW-DF2": 323.0, "r²SCAN+rVV10": 748.0, "optB88-vdW": 323.0, "RPBE": 398.0}, {"member": "Ir(EtCp)(cod)", "note": "In the model all sites are alike, and each fragment and top has the best place that was found, so on this face every site can act as the step's edge, and the terraces have no paths of their own. As the precursor lands, a ligand already lets go of much of its hold on the metal, so its binding includes that, and its first barriers aren't those of the whole molecule. Whether a search finds such a form is partly chance, and can make similar precursors' binding differ by over 2 eV. The precursor's carbon has no sink in the model's main runs, so any that stays shuts the face, and limits the growth by assumption. A lack of deposition by the precursor alone, or a window's upper end, is therefore no sign that it's stable. In the other limit, if its carbon can also become graphite with no barrier, which may be too easy, the precursor alone first goes on depositing at 375 °C in rev-vdW-DF2. Only bare C atoms and chains become graphite, so any other fragments can jam the face, and delay that by over 100 K.", "rev-vdW-DF2": 648.0}, {"member": "Ir(MeCp)(chd)", "note": "At 50 °C in optB88-vdW the deposit rises in step with the precursor's dose, though the precursor alone deposits almost nothing. That run has only the shared steps, and may crowd the precursor's own O, N or Si differently, so either result may be false. In the model all sites are alike, and each fragment and top has the best place that was found, so on this face every site can act as the step's edge, and the terraces have no paths of their own. As the precursor lands, a ligand already lets go of much of its hold on the metal, so its binding includes that, and its first barriers aren't those of the whole molecule. Whether a search finds such a form is partly chance, and can make similar precursors' binding differ by over 2 eV. The precursor's carbon has no sink in the model's main runs, so any that stays shuts the face, and limits the growth by assumption. A lack of deposition by the precursor alone, or a window's upper end, is therefore no sign that it's stable. In the other limit, if its carbon can also become graphite with no barrier, which may be too easy, the precursor alone first goes on depositing at 75 °C in rev-vdW-DF2. Only bare C atoms and chains become graphite, so any other fragments can jam the face, and delay that by over 100 K.", "rev-vdW-DF2": 348.0, "r²SCAN+rVV10": 373.0, "optB88-vdW": 348.0, "RPBE": 498.0}, {"member": "Ir(MeCp)(cod)", "note": "In the model all sites are alike, and each fragment and top has the best place that was found, so on this face every site can act as the step's edge, and the terraces have no paths of their own. As the precursor lands, a ligand already lets go of much of its hold on the metal, so its binding includes that, and its first barriers aren't those of the whole molecule. Whether a search finds such a form is partly chance, and can make similar precursors' binding differ by over 2 eV. The precursor's carbon has no sink in the model's main runs, so any that stays shuts the face, and limits the growth by assumption. A lack of deposition by the precursor alone, or a window's upper end, is therefore no sign that it's stable. In the other limit, if its carbon can also become graphite with no barrier, which may be too easy, the precursor alone first goes on depositing at 375 °C in rev-vdW-DF2. Only bare C atoms and chains become graphite, so any other fragments can jam the face, and delay that by over 100 K.", "rev-vdW-DF2": 648.0, "optB88-vdW": 648.0, "RPBE": 548.0}, {"member": "Ir(acac)(CO)2", "note": "In the model all sites are alike, and each fragment and top has the best place that was found, so on this face every site can act as the step's edge, and the terraces have no paths of their own. As the precursor lands, a ligand already lets go of much of its hold on the metal, so its binding includes that, and its first barriers aren't those of the whole molecule. Whether a search finds such a form is partly chance, and can make similar precursors' binding differ by over 2 eV. The precursor's carbon has no sink in the model's main runs, so any that stays shuts the face, and limits the growth by assumption. A lack of deposition by the precursor alone, or a window's upper end, is therefore no sign that it's stable. In the other limit, if its carbon can also become graphite with no barrier, which may be too easy, the precursor alone first goes on depositing at 200 °C in rev-vdW-DF2. Only bare C atoms and chains become graphite, so any other fragments can jam the face, and delay that by over 100 K.", "rev-vdW-DF2": 473.0, "r²SCAN+rVV10": 498.0, "optB88-vdW": 498.0, "RPBE": 448.0}, {"member": "Ir(acac)3", "note": "No temperature can be given in RPBE. In the model all sites are alike, and each fragment and top has the best place that was found, so on this face every site can act as the step's edge, and the terraces have no paths of their own. The precursor's carbon has no sink in the model's main runs, so any that stays shuts the face, and limits the growth by assumption. A lack of deposition by the precursor alone, or a window's upper end, is therefore no sign that it's stable. In the other limit, if its carbon can also become graphite with no barrier, which may be too easy, the precursor alone first goes on depositing at 250 °C in rev-vdW-DF2. Only bare C atoms and chains become graphite, so any other fragments can jam the face, and delay that by over 100 K.", "rev-vdW-DF2": 523.0, "r²SCAN+rVV10": 548.0, "optB88-vdW": 498.0}, {"member": "Ir(cod)Cp", "note": "With shared crowding, 648 K. In the model all sites are alike, and each fragment and top has the best place that was found, so on this face every site can act as the step's edge, and the terraces have no paths of their own. As the precursor lands, a ligand already lets go of much of its hold on the metal, so its binding includes that, and its first barriers aren't those of the whole molecule. Whether a search finds such a form is partly chance, and can make similar precursors' binding differ by over 2 eV. The precursor's carbon has no sink in the model's main runs, so any that stays shuts the face, and limits the growth by assumption. A lack of deposition by the precursor alone, or a window's upper end, is therefore no sign that it's stable. In the other limit, if its carbon can also become graphite with no barrier, which may be too easy, the precursor alone first goes on depositing at 400 °C in rev-vdW-DF2. Only bare C atoms and chains become graphite, so any other fragments can jam the face, and delay that by over 100 K.", "RPBE": 573.0}, {"member": "Ir(hfac)(CO)2", "note": "No temperature can be given in rev-vdW-DF2, optB88-vdW and RPBE. In the model all sites are alike, and each fragment and top has the best place that was found, so on this face every site can act as the step's edge, and the terraces have no paths of their own. As the precursor lands, a ligand already lets go of much of its hold on the metal, so its binding includes that, and its first barriers aren't those of the whole molecule. Whether a search finds such a form is partly chance, and can make similar precursors' binding differ by over 2 eV. The precursor's carbon has no sink in the model's main runs, so any that stays shuts the face, and limits the growth by assumption. A lack of deposition by the precursor alone, or a window's upper end, is therefore no sign that it's stable. In the other limit, if its carbon can also become graphite with no barrier, which may be too easy, the precursor alone still stops up to 650 °C in rev-vdW-DF2. Other residues, or fragments that don't reach bare C, can still shut the face, so that is no sign of stability either.", "r²SCAN+rVV10": 923.0}, {"member": "IrCp(CO)2", "note": "In the model all sites are alike, and each fragment and top has the best place that was found, so on this face every site can act as the step's edge, and the terraces have no paths of their own. As the precursor lands, a ligand already lets go of much of its hold on the metal, so its binding includes that, and its first barriers aren't those of the whole molecule. Whether a search finds such a form is partly chance, and can make similar precursors' binding differ by over 2 eV. The precursor's carbon has no sink in the model's main runs, so any that stays shuts the face, and limits the growth by assumption. A lack of deposition by the precursor alone, or a window's upper end, is therefore no sign that it's stable. In the other limit, if its carbon can also become graphite with no barrier, which may be too easy, the precursor alone first goes on depositing at 425 °C in rev-vdW-DF2. Only bare C atoms and chains become graphite, so any other fragments can jam the face, and delay that by over 100 K.", "RPBE": 648.0}]}, {"quantity": "the width of the film's window of self-limited growth up to 400 °C, in K (25 for each temperature in it)", "methods_and_checks": ["Our own mean-field simulations of thermal ALD on one face of the film, every 25 °C from 50 to 650 °C, with rate constants from plane-wave DFT: rev-vdW-DF2's structures and vibrations, and each functional's single points. Doses are 10 Pa of the precursor for 2 s and 100 Pa of each co-reactant for 10 s. optB88-vdW is close kin to rev-vdW-DF2, and RPBE has no dispersion, which can give a molecule a false barrier to landing. The model has only the film's own surface and buries free carbon only where a quantity says so, so it can miss the decomposition that ends a real window. It assumes that by-products never return, so that an uphill cycle can run, that a dose of Si or B limits itself, and that just one layer of a compound film can react in a cycle, and mixes freely. It also assumes that H and a co-reactant's own species don't crowd the precursor's, though in DFT's layers they do. Many windows rest on that, so a note gives rev-vdW-DF2's value with shared crowding where it differs. Each cycle has its own list of steps, whose choice can change a carbon-bearing precursor's growth hundreds of times, and decide whether there is any. A full layer can jam, since a step's products need their whole size in it, which can give a false lack of growth. Growth can be very sensitive to those sizes: making one residue 7% smaller cut one cycle's a hundredfold, and giving fragments that differ only in H their own sizes, in place of one, moved some onsets by over 200 K, in several functionals alike. Growth counts as the film's where it's near its composition, the precursor doesn't go on depositing with its residues, and no one foreign solid stays favoured, with over one atom a nm² of its foreign elements on the face, through all the doses (in unlimited growth, the precursor's) of the last cycle, or of most of the last ones where they swing. One usually is after some dose, so a real film may be impure. Growth doesn't count as self-limited where a longer dose of the precursor, or of a co-reactant with Al or Zn, was found to raise the deposit steeply, to several layers. All four functionals put every checked deposition from a halide, a carbonyl or RuO4 too far uphill, by about half of its enthalpy's mean size, so a lack of growth, or etching, may be false even where they agree. This model missed our pass mark against published processes (70% of each outcome right, and temperatures within 50 K, better than guessing their median and 75% in order). So did an earlier version, whose cases guided its changes. It ran at its own doses, on flat faces, and is fitted to no case, but wasn't built blind to any. Growth counted, self-limited or not, at any temperature that the paper tried, unless one foreign solid stayed favoured. The figures are rev-vdW-DF2's. Its new cases are too few for a pass. Of 6 processes that grew the metal, it grew it in 3, but all of those are just old cases with one more dose. In 6 that grew an oxide or a nitride, it grew no metal, but nothing else either. For 7 precursors, its temperatures of decomposition were a mean 219 K from the published ones (42% of the absolute temperature; +162 K with its sign), or 120 K (23%; +40 K) if their carbon can become graphite, against 85 K for guessing their median. Many of the published ones are only upper bounds, and one is disputed. On the old cases, which are no test of the changes, it grew the metal in 19 of the 24 that did (RPBE in 4, and rev-vdW-DF2 in 2 if every adsorbate crowds every other), and wrongly in 3 of the 11 that didn't. It was off by 78 K (16%; +58 K) in 18 lowest reported temperatures of growth, against 47 K for guessing, and by 267 K (50%; +255 K) in 8 of decomposition, or 126 K (24%; +37 K) with graphite, against 86 K. Temperatures outside 50 to 650 °C count as those ends, and without graphite 9 of the 15 precursors didn't decompose below 650 °C. Most of the processes that grew the metal burn the ligands of Ru, Rh or Ir, and none confirms the model's growth from a chloride, or of a silicide or an aluminide. The model also missed our pass mark on published processes for Co, Cu, Ni, Pt, W and four nitrides, with no silicide or aluminide among them. They were listed beforehand, but the model was then changed after runs on closely related cycles, and a few weren't calculated. In rev-vdW-DF2 it grew the metal in 13 of 15 that did (7 if every adsorbate crowds every other, and 4 in RPBE), though two of those were only a Cu precursor's own decomposition. The count stayed at 13 until more of nitrogen's steps were added, which made it 14, but that came after these results had been seen, so the gain is no test. It grew the metal in just 2 of 12 more that had been set aside as poorer tests. It grew a conducting nitride in 2 of 10 that did, and only from 450 °C. Of 28 that gave an oxide, another nitride or nothing, it wrongly grew the conductor in 11 (4 with that crowding), and nothing in 14. With O₂ or O₃ as the only co-reactant, all 12 processes of Co, Cu, Ni and W really gave oxides, but it gave the metal in 7. It was off by a mean 122 K (23% of the absolute temperature; +89 K with its sign) in 11 lowest reported temperatures of growth, most of all on the nitrides, against 79 K for guessing their median. In 11 temperatures of decomposition, many only bounds and none on Cu or Ni, it was off by 264 K (51%; +264 K), or 135 K (26%; +84 K) with graphite, against 66 K. Those figures count as 650 °C the 2 that didn't grow below that, and the 7 that didn't decompose (1 with graphite)."], "members": [{"member": "Ir(C2H4)2(acac)", "note": "With shared crowding, 50 K. The precursor's own deposition leaves 0 K of rev-vdW-DF2's window if its carbon can also become graphite with no barrier. At 300 °C rev-vdW-DF2 favours solid C after Ir(C2H4)2(acac), by 1.05 eV an atom; and IrO2 after O2, by 0.42 eV an atom. The model keeps such atoms on top, for another dose to remove, so a real film may be less pure, or that solid. In the model all sites are alike, and each fragment and top has the best place that was found, so on this face every site can act as the step's edge, and the terraces have no paths of their own. The precursor's carbon has no sink in the model's main runs, so any that stays shuts the face, and limits the growth by assumption. A lack of deposition by the precursor alone, or a window's upper end, is therefore no sign that it's stable. In the other limit, if its carbon can also become graphite with no barrier, which may be too easy, the precursor alone first goes on depositing at 200 °C in rev-vdW-DF2. Only bare C atoms and chains become graphite, so any other fragments can jam the face, and delay that by over 100 K. IrO2 or IrO3 leaves as fast as its vapour pressure in the model allows at 325 to 650 °C in rev-vdW-DF2; 500 to 650 °C in r²SCAN+rVV10; 325 to 650 °C in optB88-vdW. That rate is an upper bound, and the pressure can be several powers of ten off, so any etching, onset or end of growth there is unsure. Up to 400 °C the film is etched as IrO3 in only some functionals (400 °C in rev-vdW-DF2; 100 to 400 °C in RPBE), so that may be their error. At 100 °C that gas's vapour pressure is about 1e-16 Pa in rev-vdW-DF2, 1e-25 Pa in r²SCAN+rVV10, 1e-17 Pa in optB88-vdW and 1e3 Pa in RPBE. In rev-vdW-DF2 at 125 to 475 °C the cycles leave over 1.5 units of adsorbed oxide on each nm². It's crowded by its footprint, a rough rule on which the growth can depend strongly.", "rev-vdW-DF2": 200.0, "r²SCAN+rVV10": 200.0, "optB88-vdW": 200.0, "RPBE": 0.0}, {"member": "Ir(C2H4)2Cp", "note": "With shared crowding, 0 K. At 325 °C rev-vdW-DF2 favours solid C after Ir(C2H4)2Cp, by 0.95 eV an atom; and IrO2 after O2, by 0.40 eV an atom. The model keeps such atoms on top, for another dose to remove, so a real film may be less pure, or that solid. In the model all sites are alike, and each fragment and top has the best place that was found, so on this face every site can act as the step's edge, and the terraces have no paths of their own. As the precursor lands, a ligand already lets go of much of its hold on the metal, so its binding includes that, and its first barriers aren't those of the whole molecule. Whether a search finds such a form is partly chance, and can make similar precursors' binding differ by over 2 eV. The precursor's carbon has no sink in the model's main runs, so any that stays shuts the face, and limits the growth by assumption. A lack of deposition by the precursor alone, or a window's upper end, is therefore no sign that it's stable. In the other limit, if its carbon can also become graphite with no barrier, which may be too easy, the precursor alone first goes on depositing at 400 °C in rev-vdW-DF2. Only bare C atoms and chains become graphite, so any other fragments can jam the face, and delay that by over 100 K. IrO2 or IrO3 leaves as fast as its vapour pressure in the model allows at 325 to 650 °C in rev-vdW-DF2; 500 to 650 °C in r²SCAN+rVV10; 325 to 650 °C in optB88-vdW. That rate is an upper bound, and the pressure can be several powers of ten off, so any etching, onset or end of growth there is unsure. Up to 400 °C the film is etched as IrO3 in only some functionals (400 °C in rev-vdW-DF2; 100 to 400 °C in RPBE), so that may be their error. At 100 °C that gas's vapour pressure is about 1e-16 Pa in rev-vdW-DF2, 1e-25 Pa in r²SCAN+rVV10, 1e-17 Pa in optB88-vdW and 1e3 Pa in RPBE. In rev-vdW-DF2 at 125 to 475 °C the cycles leave over 1.5 units of adsorbed oxide on each nm². It's crowded by its footprint, a rough rule on which the growth can depend strongly.", "rev-vdW-DF2": 125.0, "r²SCAN+rVV10": 50.0, "optB88-vdW": 175.0, "RPBE": 0.0}, {"member": "Ir(CH2CHCH2)(CO)3", "note": "With shared crowding, 25 K. In the model all sites are alike, and each fragment and top has the best place that was found, so on this face every site can act as the step's edge, and the terraces have no paths of their own. As the precursor lands, a ligand already lets go of much of its hold on the metal, so its binding includes that, and its first barriers aren't those of the whole molecule. Whether a search finds such a form is partly chance, and can make similar precursors' binding differ by over 2 eV. The precursor's carbon has no sink in the model's main runs, so any that stays shuts the face, and limits the growth by assumption. A lack of deposition by the precursor alone, or a window's upper end, is therefore no sign that it's stable. In the other limit, if its carbon can also become graphite with no barrier, which may be too easy, the precursor alone first goes on depositing at 50 °C in rev-vdW-DF2. Only bare C atoms and chains become graphite, so any other fragments can jam the face, and delay that by over 100 K. IrO2 or IrO3 leaves as fast as its vapour pressure in the model allows at 325 to 650 °C in rev-vdW-DF2; 500 to 650 °C in r²SCAN+rVV10; 325 to 650 °C in optB88-vdW. That rate is an upper bound, and the pressure can be several powers of ten off, so any etching, onset or end of growth there is unsure. Growth counts as self-limited at 175 to 250 °C in rev-vdW-DF2; 125 and 200 to 250 °C in r²SCAN+rVV10; 175 to 250 °C in optB88-vdW, though it's unlimited at a lower temperature. Only thresholds tell the two apart, so it may still rise in step with the dose. At 225 °C in rev-vdW-DF2; 250 °C in r²SCAN+rVV10 the cycles don't settle, but swing, and their mean is given. Such swings need the model's uniform layer, and may not be real. Up to 400 °C the film is etched as IrO3 in only some functionals (125 to 400 °C in RPBE), so that may be their error. At 125 °C that gas's vapour pressure is about 1e-15 Pa in rev-vdW-DF2, 1e-22 Pa in r²SCAN+rVV10, 1e-16 Pa in optB88-vdW and 1e4 Pa in RPBE. In rev-vdW-DF2 at 125 to 475 °C the cycles leave over 1.5 units of adsorbed oxide on each nm². It's crowded by its footprint, a rough rule on which the growth can depend strongly.", "rev-vdW-DF2": 0.0, "r²SCAN+rVV10": 0.0, "optB88-vdW": 0.0, "RPBE": 0.0}, {"member": "Ir(CH2CHCH2)3", "note": "With shared crowding, 0 K. The precursor's own deposition leaves 25 K of rev-vdW-DF2's window if its carbon can also become graphite with no barrier. At 300 °C rev-vdW-DF2 favours solid C after Ir(CH2CHCH2)3, by 1.21 eV an atom; and IrO2 after O2, by 0.42 eV an atom. The model keeps such atoms on top, for another dose to remove, so a real film may be less pure, or that solid. In the model all sites are alike, and each fragment and top has the best place that was found, so on this face every site can act as the step's edge, and the terraces have no paths of their own. As the precursor lands, a ligand already lets go of much of its hold on the metal, so its binding includes that, and its first barriers aren't those of the whole molecule. Whether a search finds such a form is partly chance, and can make similar precursors' binding differ by over 2 eV. The precursor's carbon has no sink in the model's main runs, so any that stays shuts the face, and limits the growth by assumption. A lack of deposition by the precursor alone, or a window's upper end, is therefore no sign that it's stable. In the other limit, if its carbon can also become graphite with no barrier, which may be too easy, the precursor alone first goes on depositing at 50 °C in rev-vdW-DF2. Only bare C atoms and chains become graphite, so any other fragments can jam the face, and delay that by over 100 K. IrO2 or IrO3 leaves as fast as its vapour pressure in the model allows at 325 to 650 °C in rev-vdW-DF2; 500 to 650 °C in r²SCAN+rVV10; 325 to 650 °C in optB88-vdW. That rate is an upper bound, and the pressure can be several powers of ten off, so any etching, onset or end of growth there is unsure. Growth counts as self-limited at 225 to 300 °C in rev-vdW-DF2; 250 and 325 °C in r²SCAN+rVV10; 250 and 300 °C in optB88-vdW, though it's unlimited at a lower temperature. Only thresholds tell the two apart, so it may still rise in step with the dose. At 250 °C in rev-vdW-DF2; 250 °C in r²SCAN+rVV10; 250 °C in optB88-vdW the cycles don't settle, but swing, and their mean is given. Such swings need the model's uniform layer, and may not be real. Up to 400 °C the film is etched as IrO3 in only some functionals (100 to 400 °C in RPBE), so that may be their error. At 100 °C that gas's vapour pressure is about 1e-16 Pa in rev-vdW-DF2, 1e-25 Pa in r²SCAN+rVV10, 1e-17 Pa in optB88-vdW and 1e3 Pa in RPBE. In rev-vdW-DF2 at 125 to 475 °C the cycles leave over 1.5 units of adsorbed oxide on each nm². It's crowded by its footprint, a rough rule on which the growth can depend strongly.", "rev-vdW-DF2": 50.0, "RPBE": 0.0}, {"member": "Ir(CH2CHCHCH2)Cp", "note": "With shared crowding, 0 K. The precursor's own deposition leaves 100 K of rev-vdW-DF2's window if its carbon can also become graphite with no barrier. At 325 °C rev-vdW-DF2 favours solid C after Ir(CH2CHCHCH2)Cp, by 0.89 eV an atom; and IrO2 after O2, by 0.40 eV an atom. The model keeps such atoms on top, for another dose to remove, so a real film may be less pure, or that solid. In the model all sites are alike, and each fragment and top has the best place that was found, so on this face every site can act as the step's edge, and the terraces have no paths of their own. As the precursor lands, a ligand already lets go of much of its hold on the metal, so its binding includes that, and its first barriers aren't those of the whole molecule. Whether a search finds such a form is partly chance, and can make similar precursors' binding differ by over 2 eV. The precursor's carbon has no sink in the model's main runs, so any that stays shuts the face, and limits the growth by assumption. A lack of deposition by the precursor alone, or a window's upper end, is therefore no sign that it's stable. In the other limit, if its carbon can also become graphite with no barrier, which may be too easy, the precursor alone first goes on depositing at 375 °C in rev-vdW-DF2. Only bare C atoms and chains become graphite, so any other fragments can jam the face, and delay that by over 100 K. IrO2 or IrO3 leaves as fast as its vapour pressure in the model allows at 325 to 650 °C in rev-vdW-DF2; 500 to 650 °C in r²SCAN+rVV10; 325 to 650 °C in optB88-vdW. That rate is an upper bound, and the pressure can be several powers of ten off, so any etching, onset or end of growth there is unsure. Up to 400 °C the film is etched as IrO3 in only some functionals (400 °C in rev-vdW-DF2; 100 to 400 °C in RPBE), so that may be their error. At 100 °C that gas's vapour pressure is about 1e-16 Pa in rev-vdW-DF2, 1e-25 Pa in r²SCAN+rVV10, 1e-17 Pa in optB88-vdW and 1e3 Pa in RPBE. In rev-vdW-DF2 at 100 to 475 °C the cycles leave over 1.5 units of adsorbed oxide on each nm². It's crowded by its footprint, a rough rule on which the growth can depend strongly.", "rev-vdW-DF2": 125.0, "r²SCAN+rVV10": 100.0, "optB88-vdW": 225.0, "RPBE": 0.0}, {"member": "Ir(EtCp)(chd)", "note": "In the model all sites are alike, and each fragment and top has the best place that was found, so on this face every site can act as the step's edge, and the terraces have no paths of their own. As the precursor lands, a ligand already lets go of much of its hold on the metal, so its binding includes that, and its first barriers aren't those of the whole molecule. Whether a search finds such a form is partly chance, and can make similar precursors' binding differ by over 2 eV. The precursor's carbon has no sink in the model's main runs, so any that stays shuts the face, and limits the growth by assumption. A lack of deposition by the precursor alone, or a window's upper end, is therefore no sign that it's stable. In the other limit, if its carbon can also become graphite with no barrier, which may be too easy, the precursor alone first goes on depositing at 50 °C in rev-vdW-DF2. Only bare C atoms and chains become graphite, so any other fragments can jam the face, and delay that by over 100 K. IrO2 or IrO3 leaves as fast as its vapour pressure in the model allows at 325 to 650 °C in rev-vdW-DF2; 500 to 650 °C in r²SCAN+rVV10; 325 to 650 °C in optB88-vdW. That rate is an upper bound, and the pressure can be several powers of ten off, so any etching, onset or end of growth there is unsure. Growth counts as self-limited at 175 to 300 °C in optB88-vdW, though it's unlimited at a lower temperature. Only thresholds tell the two apart, so it may still rise in step with the dose. Up to 400 °C the film is etched as IrO3 in only some functionals (375 to 400 °C in rev-vdW-DF2; 400 °C in optB88-vdW; 225 to 400 °C in RPBE), so that may be their error. At 225 °C that gas's vapour pressure is about 1e-9 Pa in rev-vdW-DF2, 1e-16 Pa in r²SCAN+rVV10, 1e-10 Pa in optB88-vdW and 1e5 Pa in RPBE. In rev-vdW-DF2 at 125 to 475 °C the cycles leave over 1.5 units of adsorbed oxide on each nm². It's crowded by its footprint, a rough rule on which the growth can depend strongly.", "rev-vdW-DF2": 0.0, "optB88-vdW": 0.0, "RPBE": 50.0}, {"member": "Ir(EtCp)(cod)", "note": "With shared crowding, 0 K. At 350 °C rev-vdW-DF2 favours solid C after Ir(EtCp)(cod), by 0.77 eV an atom; and IrO2 after O2, by 0.38 eV an atom. The model keeps such atoms on top, for another dose to remove, so a real film may be less pure, or that solid. In the model all sites are alike, and each fragment and top has the best place that was found, so on this face every site can act as the step's edge, and the terraces have no paths of their own. As the precursor lands, a ligand already lets go of much of its hold on the metal, so its binding includes that, and its first barriers aren't those of the whole molecule. Whether a search finds such a form is partly chance, and can make similar precursors' binding differ by over 2 eV. The precursor's carbon has no sink in the model's main runs, so any that stays shuts the face, and limits the growth by assumption. A lack of deposition by the precursor alone, or a window's upper end, is therefore no sign that it's stable. In the other limit, if its carbon can also become graphite with no barrier, which may be too easy, the precursor alone first goes on depositing at 375 °C in rev-vdW-DF2. Only bare C atoms and chains become graphite, so any other fragments can jam the face, and delay that by over 100 K. IrO2 or IrO3 leaves as fast as its vapour pressure in the model allows at 325 to 650 °C in rev-vdW-DF2; 500 to 650 °C in r²SCAN+rVV10; 325 to 650 °C in optB88-vdW. That rate is an upper bound, and the pressure can be several powers of ten off, so any etching, onset or end of growth there is unsure. At 350 to 375 °C in r²SCAN+rVV10 the cycles don't settle, but swing, and their mean is given. Such swings need the model's uniform layer, and may not be real. Up to 400 °C the film is etched as IrO3 in only some functionals (375 to 400 °C in rev-vdW-DF2; 375 to 400 °C in optB88-vdW; 100 to 400 °C in RPBE), so that may be their error. At 100 °C that gas's vapour pressure is about 1e-16 Pa in rev-vdW-DF2, 1e-25 Pa in r²SCAN+rVV10, 1e-17 Pa in optB88-vdW and 1e3 Pa in RPBE. In rev-vdW-DF2 at 125 to 475 °C the cycles leave over 1.5 units of adsorbed oxide on each nm². It's crowded by its footprint, a rough rule on which the growth can depend strongly.", "r²SCAN+rVV10": 75.0, "RPBE": 0.0}, {"member": "Ir(MeCp)(chd)", "note": "With shared crowding, 0 K. At 350 °C rev-vdW-DF2 favours solid C after Ir(MeCp)(chd), by 0.75 eV an atom; and IrO2 after O2, by 0.38 eV an atom. The model keeps such atoms on top, for another dose to remove, so a real film may be less pure, or that solid. At 50 °C in optB88-vdW the deposit rises in step with the precursor's dose, though the precursor alone deposits almost nothing. That run has only the shared steps, and may crowd the precursor's own O, N or Si differently, so either result may be false. In the model all sites are alike, and each fragment and top has the best place that was found, so on this face every site can act as the step's edge, and the terraces have no paths of their own. As the precursor lands, a ligand already lets go of much of its hold on the metal, so its binding includes that, and its first barriers aren't those of the whole molecule. Whether a search finds such a form is partly chance, and can make similar precursors' binding differ by over 2 eV. The precursor's carbon has no sink in the model's main runs, so any that stays shuts the face, and limits the growth by assumption. A lack of deposition by the precursor alone, or a window's upper end, is therefore no sign that it's stable. In the other limit, if its carbon can also become graphite with no barrier, which may be too easy, the precursor alone first goes on depositing at 75 °C in rev-vdW-DF2. Only bare C atoms and chains become graphite, so any other fragments can jam the face, and delay that by over 100 K. IrO2 or IrO3 leaves as fast as its vapour pressure in the model allows at 325 to 650 °C in rev-vdW-DF2; 500 to 650 °C in r²SCAN+rVV10; 325 to 650 °C in optB88-vdW. That rate is an upper bound, and the pressure can be several powers of ten off, so any etching, onset or end of growth there is unsure. Growth counts as self-limited at 125 to 150 and 325 °C in rev-vdW-DF2; 525 to 600 °C in r²SCAN+rVV10; 150 to 175 °C in optB88-vdW, though it's unlimited at a lower temperature. Only thresholds tell the two apart, so it may still rise in step with the dose. At 275 °C in optB88-vdW the cycles don't settle, but swing, and their mean is given. Such swings need the model's uniform layer, and may not be real. Up to 400 °C the film is etched as IrO3 in only some functionals (100 to 400 °C in RPBE), so that may be their error. At 100 °C that gas's vapour pressure is about 1e-16 Pa in rev-vdW-DF2, 1e-25 Pa in r²SCAN+rVV10, 1e-17 Pa in optB88-vdW and 1e3 Pa in RPBE. In rev-vdW-DF2 at 125 to 475 °C the cycles leave over 1.5 units of adsorbed oxide on each nm². It's crowded by its footprint, a rough rule on which the growth can depend strongly.", "optB88-vdW": 0.0, "RPBE": 0.0}, {"member": "Ir(MeCp)(cod)", "note": "With shared crowding, 0 K. At 275 °C rev-vdW-DF2 favours solid C after Ir(MeCp)(cod), by 0.87 eV an atom; and IrO2 after O2, by 0.44 eV an atom. The model keeps such atoms on top, for another dose to remove, so a real film may be less pure, or that solid. In the model all sites are alike, and each fragment and top has the best place that was found, so on this face every site can act as the step's edge, and the terraces have no paths of their own. As the precursor lands, a ligand already lets go of much of its hold on the metal, so its binding includes that, and its first barriers aren't those of the whole molecule. Whether a search finds such a form is partly chance, and can make similar precursors' binding differ by over 2 eV. The precursor's carbon has no sink in the model's main runs, so any that stays shuts the face, and limits the growth by assumption. A lack of deposition by the precursor alone, or a window's upper end, is therefore no sign that it's stable. In the other limit, if its carbon can also become graphite with no barrier, which may be too easy, the precursor alone first goes on depositing at 375 °C in rev-vdW-DF2. Only bare C atoms and chains become graphite, so any other fragments can jam the face, and delay that by over 100 K. IrO2 or IrO3 leaves as fast as its vapour pressure in the model allows at 325 to 650 °C in rev-vdW-DF2; 500 to 650 °C in r²SCAN+rVV10; 325 to 650 °C in optB88-vdW. That rate is an upper bound, and the pressure can be several powers of ten off, so any etching, onset or end of growth there is unsure. At 175 and 300 °C in r²SCAN+rVV10 the cycles don't settle, but swing, and their mean is given. Such swings need the model's uniform layer, and may not be real. Up to 400 °C the film is etched as IrO3 in only some functionals (375 to 400 °C in rev-vdW-DF2; 400 °C in optB88-vdW; 100 to 400 °C in RPBE), so that may be their error. At 100 °C that gas's vapour pressure is about 1e-16 Pa in rev-vdW-DF2, 1e-25 Pa in r²SCAN+rVV10, 1e-17 Pa in optB88-vdW and 1e3 Pa in RPBE. In rev-vdW-DF2 at 125 to 225 and 300 to 475 °C the cycles leave over 1.5 units of adsorbed oxide on each nm². It's crowded by its footprint, a rough rule on which the growth can depend strongly.", "rev-vdW-DF2": 175.0, "r²SCAN+rVV10": 200.0, "optB88-vdW": 200.0, "RPBE": 0.0}, {"member": "Ir(acac)(CO)2", "note": "With shared crowding, 25 K. The precursor's own deposition leaves 0 K of rev-vdW-DF2's window if its carbon can also become graphite with no barrier. At 300 °C rev-vdW-DF2 favours solid C after Ir(acac)(CO)2, by 1.11 eV an atom; and IrO2 after O2, by 0.42 eV an atom. The model keeps such atoms on top, for another dose to remove, so a real film may be less pure, or that solid. In the model all sites are alike, and each fragment and top has the best place that was found, so on this face every site can act as the step's edge, and the terraces have no paths of their own. As the precursor lands, a ligand already lets go of much of its hold on the metal, so its binding includes that, and its first barriers aren't those of the whole molecule. Whether a search finds such a form is partly chance, and can make similar precursors' binding differ by over 2 eV. The precursor's carbon has no sink in the model's main runs, so any that stays shuts the face, and limits the growth by assumption. A lack of deposition by the precursor alone, or a window's upper end, is therefore no sign that it's stable. In the other limit, if its carbon can also become graphite with no barrier, which may be too easy, the precursor alone first goes on depositing at 200 °C in rev-vdW-DF2. Only bare C atoms and chains become graphite, so any other fragments can jam the face, and delay that by over 100 K. IrO2 or IrO3 leaves as fast as its vapour pressure in the model allows at 325 to 650 °C in rev-vdW-DF2; 500 to 650 °C in r²SCAN+rVV10; 325 to 650 °C in optB88-vdW. That rate is an upper bound, and the pressure can be several powers of ten off, so any etching, onset or end of growth there is unsure. Up to 400 °C the film is etched as IrO3 in only some functionals (400 °C in rev-vdW-DF2; 100 to 400 °C in RPBE), so that may be their error. At 100 °C that gas's vapour pressure is about 1e-16 Pa in rev-vdW-DF2, 1e-25 Pa in r²SCAN+rVV10, 1e-17 Pa in optB88-vdW and 1e3 Pa in RPBE. In rev-vdW-DF2 at 125 to 475 °C the cycles leave over 1.5 units of adsorbed oxide on each nm². It's crowded by its footprint, a rough rule on which the growth can depend strongly.", "rev-vdW-DF2": 200.0, "r²SCAN+rVV10": 200.0, "optB88-vdW": 50.0, "RPBE": 0.0}, {"member": "Ir(acac)3", "note": "With shared crowding, 0 K. The precursor's own deposition leaves 50 K of rev-vdW-DF2's window if its carbon can also become graphite with no barrier. At 275 °C rev-vdW-DF2 favours solid C after Ir(acac)3, by 0.66 eV an atom; and IrO2 after O2, by 0.44 eV an atom. The model keeps such atoms on top, for another dose to remove, so a real film may be less pure, or that solid. In the model all sites are alike, and each fragment and top has the best place that was found, so on this face every site can act as the step's edge, and the terraces have no paths of their own. The precursor's carbon has no sink in the model's main runs, so any that stays shuts the face, and limits the growth by assumption. A lack of deposition by the precursor alone, or a window's upper end, is therefore no sign that it's stable. In the other limit, if its carbon can also become graphite with no barrier, which may be too easy, the precursor alone first goes on depositing at 250 °C in rev-vdW-DF2. Only bare C atoms and chains become graphite, so any other fragments can jam the face, and delay that by over 100 K. IrO2 or IrO3 leaves as fast as its vapour pressure in the model allows at 325 to 650 °C in rev-vdW-DF2; 500 to 650 °C in r²SCAN+rVV10; 325 to 650 °C in optB88-vdW. That rate is an upper bound, and the pressure can be several powers of ten off, so any etching, onset or end of growth there is unsure. Up to 400 °C the film is etched as IrO3 in only some functionals (375 to 400 °C in rev-vdW-DF2; 400 °C in optB88-vdW; 100 to 400 °C in RPBE), so that may be their error. At 100 °C that gas's vapour pressure is about 1e-16 Pa in rev-vdW-DF2, 1e-25 Pa in r²SCAN+rVV10, 1e-17 Pa in optB88-vdW and 1e3 Pa in RPBE. In rev-vdW-DF2 at 125 to 475 °C the cycles leave over 1.5 units of adsorbed oxide on each nm². It's crowded by its footprint, a rough rule on which the growth can depend strongly.", "rev-vdW-DF2": 175.0, "r²SCAN+rVV10": 225.0, "optB88-vdW": 175.0, "RPBE": 0.0}, {"member": "Ir(cod)Cp", "note": "With shared crowding, 0 K. At 300 °C rev-vdW-DF2 favours solid C after Ir(cod)Cp, by 1.29 eV an atom; and IrO2 after O2, by 0.42 eV an atom. The model keeps such atoms on top, for another dose to remove, so a real film may be less pure, or that solid. In the model all sites are alike, and each fragment and top has the best place that was found, so on this face every site can act as the step's edge, and the terraces have no paths of their own. As the precursor lands, a ligand already lets go of much of its hold on the metal, so its binding includes that, and its first barriers aren't those of the whole molecule. Whether a search finds such a form is partly chance, and can make similar precursors' binding differ by over 2 eV. The precursor's carbon has no sink in the model's main runs, so any that stays shuts the face, and limits the growth by assumption. A lack of deposition by the precursor alone, or a window's upper end, is therefore no sign that it's stable. In the other limit, if its carbon can also become graphite with no barrier, which may be too easy, the precursor alone first goes on depositing at 400 °C in rev-vdW-DF2. Only bare C atoms and chains become graphite, so any other fragments can jam the face, and delay that by over 100 K. IrO2 or IrO3 leaves as fast as its vapour pressure in the model allows at 325 to 650 °C in rev-vdW-DF2; 500 to 650 °C in r²SCAN+rVV10; 325 to 650 °C in optB88-vdW. That rate is an upper bound, and the pressure can be several powers of ten off, so any etching, onset or end of growth there is unsure. At 250 to 275 °C in rev-vdW-DF2; 150 °C in r²SCAN+rVV10 the cycles don't settle, but swing, and their mean is given. Such swings need the model's uniform layer, and may not be real. Up to 400 °C the film is etched as IrO3 in only some functionals (400 °C in rev-vdW-DF2; 100 to 400 °C in RPBE), so that may be their error. At 100 °C that gas's vapour pressure is about 1e-16 Pa in rev-vdW-DF2, 1e-25 Pa in r²SCAN+rVV10, 1e-17 Pa in optB88-vdW and 1e3 Pa in RPBE. In rev-vdW-DF2 at 125 to 275 and 325 to 475 °C the cycles leave over 1.5 units of adsorbed oxide on each nm². It's crowded by its footprint, a rough rule on which the growth can depend strongly.", "rev-vdW-DF2": 125.0, "r²SCAN+rVV10": 100.0, "optB88-vdW": 175.0, "RPBE": 0.0}, {"member": "Ir(hfac)(CO)2", "note": "With shared crowding, 0 K. At 375 °C rev-vdW-DF2 favours solid C after Ir(hfac)(CO)2, by 0.20 eV an atom; and IrO2 after O2, by 0.36 eV an atom. The model keeps such atoms on top, for another dose to remove, so a real film may be less pure, or that solid. In the model all sites are alike, and each fragment and top has the best place that was found, so on this face every site can act as the step's edge, and the terraces have no paths of their own. As the precursor lands, a ligand already lets go of much of its hold on the metal, so its binding includes that, and its first barriers aren't those of the whole molecule. Whether a search finds such a form is partly chance, and can make similar precursors' binding differ by over 2 eV. The precursor's carbon has no sink in the model's main runs, so any that stays shuts the face, and limits the growth by assumption. A lack of deposition by the precursor alone, or a window's upper end, is therefore no sign that it's stable. In the other limit, if its carbon can also become graphite with no barrier, which may be too easy, the precursor alone still stops up to 650 °C in rev-vdW-DF2. Other residues, or fragments that don't reach bare C, can still shut the face, so that is no sign of stability either. IrO2 or IrO3 leaves as fast as its vapour pressure in the model allows at 325 to 650 °C in rev-vdW-DF2; 500 to 650 °C in r²SCAN+rVV10; 325 to 650 °C in optB88-vdW. That rate is an upper bound, and the pressure can be several powers of ten off, so any etching, onset or end of growth there is unsure. At 350 °C in optB88-vdW the cycles don't settle, but swing, and their mean is given. Such swings need the model's uniform layer, and may not be real. Up to 400 °C the film is etched as IrO3 in only some functionals (100 to 400 °C in RPBE), so that may be their error. At 100 °C that gas's vapour pressure is about 1e-16 Pa in rev-vdW-DF2, 1e-25 Pa in r²SCAN+rVV10, 1e-17 Pa in optB88-vdW and 1e3 Pa in RPBE. In rev-vdW-DF2 at 125 to 475 °C the cycles leave over 1.5 units of adsorbed oxide on each nm². It's crowded by its footprint, a rough rule on which the growth can depend strongly.", "rev-vdW-DF2": 75.0, "optB88-vdW": 100.0, "RPBE": 0.0}, {"member": "IrCp(CO)2", "note": "With shared crowding, 0 K. At 375 °C rev-vdW-DF2 favours solid C after IrCp(CO)2, by 0.92 eV an atom; and IrO2 after O2, by 0.36 eV an atom. The model keeps such atoms on top, for another dose to remove, so a real film may be less pure, or that solid. In the model all sites are alike, and each fragment and top has the best place that was found, so on this face every site can act as the step's edge, and the terraces have no paths of their own. As the precursor lands, a ligand already lets go of much of its hold on the metal, so its binding includes that, and its first barriers aren't those of the whole molecule. Whether a search finds such a form is partly chance, and can make similar precursors' binding differ by over 2 eV. The precursor's carbon has no sink in the model's main runs, so any that stays shuts the face, and limits the growth by assumption. A lack of deposition by the precursor alone, or a window's upper end, is therefore no sign that it's stable. In the other limit, if its carbon can also become graphite with no barrier, which may be too easy, the precursor alone first goes on depositing at 425 °C in rev-vdW-DF2. Only bare C atoms and chains become graphite, so any other fragments can jam the face, and delay that by over 100 K. IrO2 or IrO3 leaves as fast as its vapour pressure in the model allows at 325 to 650 °C in rev-vdW-DF2; 500 to 650 °C in r²SCAN+rVV10; 325 to 650 °C in optB88-vdW. That rate is an upper bound, and the pressure can be several powers of ten off, so any etching, onset or end of growth there is unsure. At 250 °C in optB88-vdW the cycles don't settle, but swing, and their mean is given. Such swings need the model's uniform layer, and may not be real. Up to 400 °C the film is etched as IrO3 in only some functionals (100 to 400 °C in RPBE), so that may be their error. At 100 °C that gas's vapour pressure is about 1e-16 Pa in rev-vdW-DF2, 1e-25 Pa in r²SCAN+rVV10, 1e-17 Pa in optB88-vdW and 1e3 Pa in RPBE. In rev-vdW-DF2 at 125 to 475 °C the cycles leave over 1.5 units of adsorbed oxide on each nm². It's crowded by its footprint, a rough rule on which the growth can depend strongly.", "rev-vdW-DF2": 100.0, "optB88-vdW": 175.0, "RPBE": 0.0}]}]}